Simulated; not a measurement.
{"series": "Thermal ALD on Rh(111) with NH3", "what_changes": "the metal's precursor", "about": "These values are gathered from the members' own records, and the series may have further members that aren't given here. A pair of members is compared in the methods that have both. The methods disagree on it if two put it in opposite orders, each by more than any stated margin, and it's otherwise too close to tell if one is within that margin. Signs are counted likewise. A percentage is null where the mean size is within the margin. Agreement between methods doesn't show that they're right.", "quantities": [{"quantity": "the lowest temperature at which the film grows, limited or not, in K", "methods_and_checks": ["Our own mean-field simulations of thermal ALD on one face of the film, every 25 °C from 50 to 650 °C, with rate constants from plane-wave DFT: rev-vdW-DF2's structures and vibrations, and each functional's single points. Doses are 10 Pa of the precursor for 2 s and 100 Pa of each co-reactant for 10 s. optB88-vdW is close kin to rev-vdW-DF2, and RPBE has no dispersion, which can give a molecule a false barrier to landing. The model has only the film's own surface and buries free carbon only where a quantity says so, so it can miss the decomposition that ends a real window. It assumes that by-products never return, so that an uphill cycle can run, that a dose of Si or B limits itself, and that just one layer of a compound film can react in a cycle, and mixes freely. It also assumes that H and a co-reactant's own species don't crowd the precursor's, though in DFT's layers they do. Many windows rest on that, so a note gives rev-vdW-DF2's value with shared crowding where it differs. Each cycle has its own list of steps, whose choice can change a carbon-bearing precursor's growth hundreds of times, and decide whether there is any. A full layer can jam, since a step's products need their whole size in it, which can give a false lack of growth. Growth can be very sensitive to those sizes: making one residue 7% smaller cut one cycle's a hundredfold, and giving fragments that differ only in H their own sizes, in place of one, moved some onsets by over 200 K, in several functionals alike. Growth counts as the film's where it's near its composition, the precursor doesn't go on depositing with its residues, and no one foreign solid stays favoured, with over one atom a nm² of its foreign elements on the face, through all the doses (in unlimited growth, the precursor's) of the last cycle, or of most of the last ones where they swing. One usually is after some dose, so a real film may be impure. Growth doesn't count as self-limited where a longer dose of the precursor, or of a co-reactant with Al or Zn, was found to raise the deposit steeply, to several layers. All four functionals put every checked deposition from a halide, a carbonyl or RuO4 too far uphill, by about half of its enthalpy's mean size, so a lack of growth, or etching, may be false even where they agree. This model missed our pass mark against published processes (70% of each outcome right, and temperatures within 50 K, better than guessing their median and 75% in order). So did an earlier version, whose cases guided its changes. It ran at its own doses, on flat faces, and is fitted to no case, but wasn't built blind to any. Growth counted, self-limited or not, at any temperature that the paper tried, unless one foreign solid stayed favoured. The figures are rev-vdW-DF2's. Its new cases are too few for a pass. Of 6 processes that grew the metal, it grew it in 3, but all of those are just old cases with one more dose. In 6 that grew an oxide or a nitride, it grew no metal, but nothing else either. For 7 precursors, its temperatures of decomposition were a mean 219 K from the published ones (42% of the absolute temperature; +162 K with its sign), or 120 K (23%; +40 K) if their carbon can become graphite, against 85 K for guessing their median. Many of the published ones are only upper bounds, and one is disputed. On the old cases, which are no test of the changes, it grew the metal in 19 of the 24 that did (RPBE in 4, and rev-vdW-DF2 in 2 if every adsorbate crowds every other), and wrongly in 3 of the 11 that didn't. It was off by 78 K (16%; +58 K) in 18 lowest reported temperatures of growth, against 47 K for guessing, and by 267 K (50%; +255 K) in 8 of decomposition, or 126 K (24%; +37 K) with graphite, against 86 K. Temperatures outside 50 to 650 °C count as those ends, and without graphite 9 of the 15 precursors didn't decompose below 650 °C. Most of the processes that grew the metal burn the ligands of Ru, Rh or Ir, and none confirms the model's growth from a chloride, or of a silicide or an aluminide. The model also missed our pass mark on published processes for Co, Cu, Ni, Pt, W and four nitrides, with no silicide or aluminide among them. They were listed beforehand, but the model was then changed after runs on closely related cycles, and a few weren't calculated. In rev-vdW-DF2 it grew the metal in 13 of 15 that did (7 if every adsorbate crowds every other, and 4 in RPBE), though two of those were only a Cu precursor's own decomposition. The count stayed at 13 until more of nitrogen's steps were added, which made it 14, but that came after these results had been seen, so the gain is no test. It grew the metal in just 2 of 12 more that had been set aside as poorer tests. It grew a conducting nitride in 2 of 10 that did, and only from 450 °C. Of 28 that gave an oxide, another nitride or nothing, it wrongly grew the conductor in 11 (4 with that crowding), and nothing in 14. With O₂ or O₃ as the only co-reactant, all 12 processes of Co, Cu, Ni and W really gave oxides, but it gave the metal in 7. It was off by a mean 122 K (23% of the absolute temperature; +89 K with its sign) in 11 lowest reported temperatures of growth, most of all on the nitrides, against 79 K for guessing their median. In 11 temperatures of decomposition, many only bounds and none on Cu or Ni, it was off by 264 K (51%; +264 K), or 135 K (26%; +84 K) with graphite, against 66 K. Those figures count as 650 °C the 2 that didn't grow below that, and the 7 that didn't decompose (1 with graphite)."], "members": [{"member": "Rh(C2H4)2(acac)", "note": "None up to 923 K in RPBE. With shared crowding, none. The cycles already deposit from 523 K in rev-vdW-DF2 (solid C), 548 K in r²SCAN+rVV10 (solid C) and 523 K in optB88-vdW (solid C), and only the favouring of that solid keeps this from counting. How much of it would form wasn't calculated. At 375 °C rev-vdW-DF2 favours solid C after Rh(C2H4)2(acac), by 1.04 eV an atom. The model keeps such atoms on top, for another dose to remove, so a real film may be less pure, or that solid. The precursor's carbon has no sink in the model's main runs, so any that stays shuts the face, and limits the growth by assumption. A lack of deposition by the precursor alone, or a window's upper end, is therefore no sign that it's stable. In the other limit, if its carbon can also become graphite with no barrier, which may be too easy, the precursor alone first goes on depositing at 150 °C in rev-vdW-DF2. Only bare C atoms and chains become graphite, so any other fragments can jam the face, and delay that by over 100 K. Near or below the simulated amounts of CHC*, DFT's layers rebuild the face or react, so their saturation is unsure, and a real face may go on reacting.", "rev-vdW-DF2": 598.0, "r²SCAN+rVV10": 623.0, "optB88-vdW": 598.0}, {"member": "Rh(C2H4)2Cp", "note": "None up to 923 K in RPBE. With shared crowding, none. The cycles already deposit from 623 K in rev-vdW-DF2 (solid C), and only the favouring of that solid keeps this from counting. How much of it would form wasn't calculated. At 400 °C rev-vdW-DF2 favours solid C after Rh(C2H4)2Cp, by 0.85 eV an atom. The model keeps such atoms on top, for another dose to remove, so a real film may be less pure, or that solid. The precursor's carbon has no sink in the model's main runs, so any that stays shuts the face, and limits the growth by assumption. A lack of deposition by the precursor alone, or a window's upper end, is therefore no sign that it's stable. In the other limit, if its carbon can also become graphite with no barrier, which may be too easy, the precursor alone first goes on depositing at 350 °C in rev-vdW-DF2. Only bare C atoms and chains become graphite, so any other fragments can jam the face, and delay that by over 100 K. At 350 °C in rev-vdW-DF2 the cycles don't settle, but swing, and their mean is given. Such swings need the model's uniform layer, and may not be real.", "rev-vdW-DF2": 648.0, "r²SCAN+rVV10": 673.0, "optB88-vdW": 648.0}, {"member": "Rh(CH2CHCH2)(CO)2", "note": "None up to 923 K in rev-vdW-DF2, r²SCAN+rVV10, optB88-vdW and RPBE. The cycles already deposit from 498 K in rev-vdW-DF2 (solid C), 498 K in r²SCAN+rVV10 (solid C), 473 K in optB88-vdW (solid C) and 473 K in RPBE (solid C), and only the favouring of that solid keeps this from counting. How much of it would form wasn't calculated. The precursor's carbon has no sink in the model's main runs, so any that stays shuts the face, and limits the growth by assumption. A lack of deposition by the precursor alone, or a window's upper end, is therefore no sign that it's stable. In the other limit, if its carbon can also become graphite with no barrier, which may be too easy, the precursor alone first goes on depositing at 200 °C in rev-vdW-DF2. Only bare C atoms and chains become graphite, so any other fragments can jam the face, and delay that by over 100 K."}, {"member": "Rh(CH2CHCH2)3", "note": "None up to 923 K in optB88-vdW and RPBE. With shared crowding, none. The cycles already deposit from 573 K in rev-vdW-DF2 (solid C), 598 K in r²SCAN+rVV10 (solid C), 548 K in optB88-vdW (solid C) and 823 K in RPBE (solid C), and only the favouring of that solid keeps this from counting. How much of it would form wasn't calculated. At 375 °C rev-vdW-DF2 favours solid C after Rh(CH2CHCH2)3, by 1.16 eV an atom. The model keeps such atoms on top, for another dose to remove, so a real film may be less pure, or that solid. As the precursor lands, a ligand already lets go of much of its hold on the metal, so its binding includes that, and its first barriers aren't those of the whole molecule. Whether a search finds such a form is partly chance, and can make similar precursors' binding differ by over 2 eV. The precursor's carbon has no sink in the model's main runs, so any that stays shuts the face, and limits the growth by assumption. A lack of deposition by the precursor alone, or a window's upper end, is therefore no sign that it's stable. In the other limit, if its carbon can also become graphite with no barrier, which may be too easy, the precursor alone first goes on depositing at 175 °C in rev-vdW-DF2. Only bare C atoms and chains become graphite, so any other fragments can jam the face, and delay that by over 100 K.", "rev-vdW-DF2": 623.0, "r²SCAN+rVV10": 623.0}, {"member": "Rh(CH2CHCHCH2)Cp", "note": "None up to 923 K in RPBE. With shared crowding, none. The cycles already deposit from 648 K in optB88-vdW (solid C), and only the favouring of that solid keeps this from counting. How much of it would form wasn't calculated. At 400 °C rev-vdW-DF2 favours solid C after Rh(CH2CHCHCH2)Cp, by 1.01 eV an atom. The model keeps such atoms on top, for another dose to remove, so a real film may be less pure, or that solid. As the precursor lands, a ligand already lets go of much of its hold on the metal, so its binding includes that, and its first barriers aren't those of the whole molecule. Whether a search finds such a form is partly chance, and can make similar precursors' binding differ by over 2 eV. The precursor's carbon has no sink in the model's main runs, so any that stays shuts the face, and limits the growth by assumption. A lack of deposition by the precursor alone, or a window's upper end, is therefore no sign that it's stable. In the other limit, if its carbon can also become graphite with no barrier, which may be too easy, the precursor alone first goes on depositing at 450 °C in rev-vdW-DF2. Only bare C atoms and chains become graphite, so any other fragments can jam the face, and delay that by over 100 K.", "rev-vdW-DF2": 673.0, "r²SCAN+rVV10": 698.0, "optB88-vdW": 673.0}, {"member": "Rh(EtCp)(CO)2", "note": "None up to 923 K in RPBE. With shared crowding, none. The cycles already deposit from 623 K in rev-vdW-DF2 (solid C), 698 K in r²SCAN+rVV10 (solid C), 573 K in optB88-vdW (solid C) and 348 K in RPBE (solid C), and only the favouring of that solid keeps this from counting. How much of it would form wasn't calculated. The precursor's carbon has no sink in the model's main runs, so any that stays shuts the face, and limits the growth by assumption. A lack of deposition by the precursor alone, or a window's upper end, is therefore no sign that it's stable. In the other limit, if its carbon can also become graphite with no barrier, which may be too easy, the precursor alone first goes on depositing at 325 °C in rev-vdW-DF2. Only bare C atoms and chains become graphite, so any other fragments can jam the face, and delay that by over 100 K. Growth counts as self-limited at 125 °C in RPBE, though it's unlimited at a lower temperature. Only thresholds tell the two apart, so it may still rise in step with the dose.", "rev-vdW-DF2": 723.0, "r²SCAN+rVV10": 748.0, "optB88-vdW": 723.0}, {"member": "Rh(EtCp)(chd)", "note": "None up to 923 K in RPBE. With shared crowding, none. The cycles already deposit from 648 K in rev-vdW-DF2 (solid C), 673 K in r²SCAN+rVV10 (solid C) and 648 K in optB88-vdW (solid C), and only the favouring of that solid keeps this from counting. How much of it would form wasn't calculated. At 400 °C rev-vdW-DF2 favours solid C after Rh(EtCp)(chd), by 0.83 eV an atom. The model keeps such atoms on top, for another dose to remove, so a real film may be less pure, or that solid. The precursor's carbon has no sink in the model's main runs, so any that stays shuts the face, and limits the growth by assumption. A lack of deposition by the precursor alone, or a window's upper end, is therefore no sign that it's stable. In the other limit, if its carbon can also become graphite with no barrier, which may be too easy, the precursor alone first goes on depositing at 325 °C in rev-vdW-DF2. Only bare C atoms and chains become graphite, so any other fragments can jam the face, and delay that by over 100 K. At 375 °C in rev-vdW-DF2 the cycles don't settle, but swing, and their mean is given. Such swings need the model's uniform layer, and may not be real.", "rev-vdW-DF2": 673.0, "r²SCAN+rVV10": 698.0, "optB88-vdW": 673.0}, {"member": "Rh(EtCp)(cod)", "note": "None up to 923 K in RPBE. With shared crowding, none. The cycles already deposit from 648 K in rev-vdW-DF2 (solid C), 673 K in r²SCAN+rVV10 (solid C) and 623 K in optB88-vdW (solid C), and only the favouring of that solid keeps this from counting. How much of it would form wasn't calculated. At 400 °C rev-vdW-DF2 favours solid C after Rh(EtCp)(cod), by 0.83 eV an atom. The model keeps such atoms on top, for another dose to remove, so a real film may be less pure, or that solid. The precursor's carbon has no sink in the model's main runs, so any that stays shuts the face, and limits the growth by assumption. A lack of deposition by the precursor alone, or a window's upper end, is therefore no sign that it's stable. In the other limit, if its carbon can also become graphite with no barrier, which may be too easy, the precursor alone first goes on depositing at 325 °C in rev-vdW-DF2. Only bare C atoms and chains become graphite, so any other fragments can jam the face, and delay that by over 100 K. At 375 °C in rev-vdW-DF2; 375 to 400 °C in r²SCAN+rVV10; 350 to 400 °C in optB88-vdW the cycles don't settle, but swing, and their mean is given. Such swings need the model's uniform layer, and may not be real.", "rev-vdW-DF2": 673.0, "r²SCAN+rVV10": 698.0, "optB88-vdW": 673.0}, {"member": "Rh(Me-amd)(CO)2", "note": "None up to 923 K in rev-vdW-DF2, r²SCAN+rVV10 and optB88-vdW. The cycles already deposit from 548 K in rev-vdW-DF2 (solid C), 573 K in r²SCAN+rVV10 (solid C) and 523 K in optB88-vdW (solid C), and only the favouring of that solid keeps this from counting. How much of it would form wasn't calculated. The precursor's carbon has no sink in the model's main runs, so any that stays shuts the face, and limits the growth by assumption. A lack of deposition by the precursor alone, or a window's upper end, is therefore no sign that it's stable. In the other limit, if its carbon can also become graphite with no barrier, which may be too easy, the precursor alone first goes on depositing at 275 °C in rev-vdW-DF2. Only bare C atoms and chains become graphite, so any other fragments can jam the face, and delay that by over 100 K. Growth counts as self-limited at 300 °C in rev-vdW-DF2; 150 to 650 °C in RPBE, though it's unlimited at a lower temperature. Only thresholds tell the two apart, so it may still rise in step with the dose.", "RPBE": 348.0}, {"member": "Rh(MeCp)(chd)", "note": "None up to 923 K in RPBE. With shared crowding, none. The cycles already deposit from 623 K in optB88-vdW (solid C), and only the favouring of that solid keeps this from counting. How much of it would form wasn't calculated. At 400 °C rev-vdW-DF2 favours solid C after Rh(MeCp)(chd), by 0.83 eV an atom. The model keeps such atoms on top, for another dose to remove, so a real film may be less pure, or that solid. The precursor's carbon has no sink in the model's main runs, so any that stays shuts the face, and limits the growth by assumption. A lack of deposition by the precursor alone, or a window's upper end, is therefore no sign that it's stable. In the other limit, if its carbon can also become graphite with no barrier, which may be too easy, the precursor alone first goes on depositing at 375 °C in rev-vdW-DF2. Only bare C atoms and chains become graphite, so any other fragments can jam the face, and delay that by over 100 K.", "rev-vdW-DF2": 648.0, "r²SCAN+rVV10": 673.0, "optB88-vdW": 648.0}, {"member": "Rh(acac)(CO)2", "note": "None up to 923 K in rev-vdW-DF2, r²SCAN+rVV10, optB88-vdW and RPBE. The cycles already deposit from 498 K in rev-vdW-DF2 (solid C), 548 K in r²SCAN+rVV10 (solid C), 473 K in optB88-vdW (solid C) and 898 K in RPBE (solid C), and only the favouring of that solid keeps this from counting. How much of it would form wasn't calculated. The precursor's carbon has no sink in the model's main runs, so any that stays shuts the face, and limits the growth by assumption. A lack of deposition by the precursor alone, or a window's upper end, is therefore no sign that it's stable. In the other limit, if its carbon can also become graphite with no barrier, which may be too easy, the precursor alone first goes on depositing at 150 °C in rev-vdW-DF2. Only bare C atoms and chains become graphite, so any other fragments can jam the face, and delay that by over 100 K. Near or below the simulated amounts of CHC*, DFT's layers rebuild the face or react, so their saturation is unsure, and a real face may go on reacting."}, {"member": "Rh(acac)(cod)", "note": "None up to 923 K in RPBE. With shared crowding, none. The cycles already deposit from 623 K in rev-vdW-DF2 (solid C) and 673 K in optB88-vdW (solid C), and only the favouring of that solid keeps this from counting. How much of it would form wasn't calculated. At 400 °C rev-vdW-DF2 favours solid C after Rh(acac)(cod), by 0.77 eV an atom. The model keeps such atoms on top, for another dose to remove, so a real film may be less pure, or that solid. The precursor's carbon has no sink in the model's main runs, so any that stays shuts the face, and limits the growth by assumption. A lack of deposition by the precursor alone, or a window's upper end, is therefore no sign that it's stable. In the other limit, if its carbon can also become graphite with no barrier, which may be too easy, the precursor alone first goes on depositing at 375 °C in rev-vdW-DF2. Only bare C atoms and chains become graphite, so any other fragments can jam the face, and delay that by over 100 K. At 375 °C in r²SCAN+rVV10; 375 to 400 °C in optB88-vdW the cycles don't settle, but swing, and their mean is given. Such swings need the model's uniform layer, and may not be real.", "rev-vdW-DF2": 648.0, "r²SCAN+rVV10": 673.0, "optB88-vdW": 698.0}, {"member": "Rh(acac)3", "note": "None up to 923 K in RPBE. With shared crowding, 673 K. The cycles already deposit from 523 K in rev-vdW-DF2 (solid C), 548 K in r²SCAN+rVV10 (solid C) and 523 K in optB88-vdW (solid C), and only the favouring of that solid keeps this from counting. How much of it would form wasn't calculated. At 375 °C rev-vdW-DF2 favours solid C after Rh(acac)3, by 0.82 eV an atom. The model keeps such atoms on top, for another dose to remove, so a real film may be less pure, or that solid. The precursor's carbon has no sink in the model's main runs, so any that stays shuts the face, and limits the growth by assumption. A lack of deposition by the precursor alone, or a window's upper end, is therefore no sign that it's stable. In the other limit, if its carbon can also become graphite with no barrier, which may be too easy, the precursor alone first goes on depositing at 225 °C in rev-vdW-DF2. Only bare C atoms and chains become graphite, so any other fragments can jam the face, and delay that by over 100 K.", "rev-vdW-DF2": 598.0, "r²SCAN+rVV10": 623.0, "optB88-vdW": 598.0}, {"member": "Rh(cod)Cp", "note": "None up to 923 K in RPBE. With shared crowding, none. The cycles already deposit from 598 K in rev-vdW-DF2 (solid C), 648 K in r²SCAN+rVV10 (solid C) and 623 K in optB88-vdW (solid C), and only the favouring of that solid keeps this from counting. How much of it would form wasn't calculated. At 400 °C rev-vdW-DF2 favours solid C after Rh(cod)Cp, by 0.82 eV an atom. The model keeps such atoms on top, for another dose to remove, so a real film may be less pure, or that solid. The precursor's carbon has no sink in the model's main runs, so any that stays shuts the face, and limits the growth by assumption. A lack of deposition by the precursor alone, or a window's upper end, is therefore no sign that it's stable. In the other limit, if its carbon can also become graphite with no barrier, which may be too easy, the precursor alone first goes on depositing at 375 °C in rev-vdW-DF2. Only bare C atoms and chains become graphite, so any other fragments can jam the face, and delay that by over 100 K. At 325 °C in rev-vdW-DF2; 375 °C in r²SCAN+rVV10; 350 to 375 °C in optB88-vdW the cycles don't settle, but swing, and their mean is given. Such swings need the model's uniform layer, and may not be real.", "rev-vdW-DF2": 648.0, "r²SCAN+rVV10": 673.0, "optB88-vdW": 673.0}, {"member": "Rh(hfac)(CO)2", "note": "With shared crowding, 673 K. The cycles already deposit from 498 K in rev-vdW-DF2 (solid C), 523 K in r²SCAN+rVV10 (solid C) and 548 K in optB88-vdW (solid C), and only the favouring of that solid keeps this from counting. How much of it would form wasn't calculated. At 375 °C rev-vdW-DF2 favours solid RhF3 after Rh(hfac)(CO)2, by 0.03 eV an atom. The model keeps such atoms on top, for another dose to remove, so a real film may be less pure, or that solid. The precursor's carbon has no sink in the model's main runs, so any that stays shuts the face, and limits the growth by assumption. A lack of deposition by the precursor alone, or a window's upper end, is therefore no sign that it's stable. In the other limit, if its carbon can also become graphite with no barrier, which may be too easy, the precursor alone still stops up to 650 °C in rev-vdW-DF2. Other residues, or fragments that don't reach bare C, can still shut the face, so that is no sign of stability either.", "rev-vdW-DF2": 598.0, "r²SCAN+rVV10": 648.0, "optB88-vdW": 598.0, "RPBE": 873.0}, {"member": "RhCl3", "note": "Its outcome depends on steps whose tops weren't found. In rev-vdW-DF2, if it is as volatile as RhI3, RhCl3's dose is over 10,000 times its vapour pressure at 50 to 575 °C, so it would probably just condense there. The model doesn't let it, so any growth there may be false.", "rev-vdW-DF2": 498.0, "r²SCAN+rVV10": 548.0, "optB88-vdW": 523.0, "RPBE": 423.0}, {"member": "RhCp(CO)2", "note": "None up to 923 K in RPBE. With shared crowding, none. The cycles already deposit from 823 K in RPBE (solid C), and only the favouring of that solid keeps this from counting. How much of it would form wasn't calculated. At 425 °C, in most or all of the last cycles, rev-vdW-DF2 favours solid C after RhCp(CO)2, by 1.10 eV an atom. The model keeps such atoms on top, for another dose to remove, so a real film may be less pure, or that solid. The precursor's carbon has no sink in the model's main runs, so any that stays shuts the face, and limits the growth by assumption. A lack of deposition by the precursor alone, or a window's upper end, is therefore no sign that it's stable. In the other limit, if its carbon can also become graphite with no barrier, which may be too easy, the precursor alone first goes on depositing at 400 °C in rev-vdW-DF2. Only bare C atoms and chains become graphite, so any other fragments can jam the face, and delay that by over 100 K. At 400 to 425 °C in rev-vdW-DF2; 450 °C in r²SCAN+rVV10; 400 to 425 °C in optB88-vdW the cycles don't settle, but swing, and their mean is given. Such swings need the model's uniform layer, and may not be real.", "rev-vdW-DF2": 698.0, "r²SCAN+rVV10": 723.0, "optB88-vdW": 698.0}, {"member": "RhF6", "note": "None up to 923 K in RPBE. With shared crowding, 723 K. At 325 °C rev-vdW-DF2 favours solid RhF3 after RhF6, by 0.73 eV an atom. The model keeps such atoms on top, for another dose to remove, so a real film may be less pure, or that solid. RhF4 or RhF5 leaves as fast as its vapour pressure in the model allows at 75 to 125 °C in rev-vdW-DF2; 150 to 200 °C in r²SCAN+rVV10; 125 to 175 °C in optB88-vdW. That rate is an upper bound, and the pressure can be several powers of ten off, so any etching, onset or end of growth there is unsure. Up to 400 °C the film is etched as RhF4 in only some functionals (225 to 375 °C in RPBE), so that may be their error. Up to 400 °C the film is etched as RhF5 in only some functionals (400 °C in RPBE), so that may be their error. Near or below the simulated amounts of F*, DFT's layers rebuild the face or react, so their saturation is unsure, and a real face may go on reacting.", "rev-vdW-DF2": 523.0, "r²SCAN+rVV10": 573.0, "optB88-vdW": 548.0}, {"member": "RhH(CO)4", "note": "Perhaps lower in rev-vdW-DF2, optB88-vdW and RPBE. The precursor's carbon has no sink in the model's main runs, so any that stays shuts the face, and limits the growth by assumption. A lack of deposition by the precursor alone, or a window's upper end, is therefore no sign that it's stable. In the other limit, if its carbon can also become graphite with no barrier, which may be too easy, the precursor alone first goes on depositing at 75 °C in rev-vdW-DF2. Only bare C atoms and chains become graphite, so any other fragments can jam the face, and delay that by over 100 K.", "rev-vdW-DF2": 323.0, "r²SCAN+rVV10": 373.0, "optB88-vdW": 323.0, "RPBE": 323.0}, {"member": "RhH(PF3)4", "note": "None up to 923 K in r²SCAN+rVV10 and RPBE. Perhaps lower in rev-vdW-DF2 and optB88-vdW. The cycles already deposit from 323 K in r²SCAN+rVV10 (solid Rh2P), and only the favouring of that solid keeps this from counting. How much of it would form wasn't calculated. Growth counts as self-limited at 175 to 200 °C in rev-vdW-DF2; 225 °C in r²SCAN+rVV10; 200 to 250 °C in optB88-vdW, though it's unlimited at a lower temperature. Only thresholds tell the two apart, so it may still rise in step with the dose.", "rev-vdW-DF2": 323.0, "optB88-vdW": 323.0}, {"member": "[RhCl(CO)2]2", "note": "Its outcome depends on steps whose tops weren't found. The precursor's carbon has no sink in the model's main runs, so any that stays shuts the face, and limits the growth by assumption. A lack of deposition by the precursor alone, or a window's upper end, is therefore no sign that it's stable. In the other limit, if its carbon can also become graphite with no barrier, which may be too easy, the precursor alone first goes on depositing at 250 °C in rev-vdW-DF2. Only bare C atoms and chains become graphite, so any other fragments can jam the face, and delay that by over 100 K. RhCl3 (which is assumed to be as volatile as RhI3) leaves as fast as its vapour pressure in the model allows at 475 to 650 °C in rev-vdW-DF2; 550 to 650 °C in r²SCAN+rVV10; 525 to 650 °C in optB88-vdW. That rate is an upper bound, and the pressure can be several powers of ten off, so any etching, onset or end of growth there is unsure. At 250 °C in rev-vdW-DF2; 275 °C in r²SCAN+rVV10; 250 °C in optB88-vdW the face grows under a layer of RhCl3*, whose volatility is assumed and whose size is rough, so that growth may be false.", "rev-vdW-DF2": 523.0, "r²SCAN+rVV10": 548.0, "optB88-vdW": 523.0, "RPBE": 423.0}, {"member": "[RhCl(PF3)2]2", "note": "With shared crowding, 623 K. Its outcome depends on steps whose tops weren't found. RhCl3 (which is assumed to be as volatile as RhI3) leaves as fast as its vapour pressure in the model allows at 550 to 625 °C in r²SCAN+rVV10; 525 °C in optB88-vdW. That rate is an upper bound, and the pressure can be several powers of ten off, so any etching, onset or end of growth there is unsure.", "rev-vdW-DF2": 548.0, "r²SCAN+rVV10": 573.0, "optB88-vdW": 548.0, "RPBE": 548.0}], "agreement": {"all methods but RPBE": {"on_each_member's_sign": {"agree": 19, "disagree": 0}, "on_each_pair's_order": {"agree": 121, "disagree": 0, "too_close_to_tell": 49}}, "all methods": {"on_each_member's_sign": {"agree": 19, "disagree": 0}, "on_each_pair's_order": {"agree": 121, "disagree": 0, "too_close_to_tell": 49}}, "r²SCAN+rVV10 against rev-vdW-DF2": {"on_each_member's_sign": {"agree": 18, "disagree": 0}, "on_each_pair's_order": {"agree": 108, "disagree": 0, "too_close_to_tell": 45}, "mean_difference": 29.2, "mean_absolute_difference_as_percent_of_the_mean_size": 4.8, "mean_absolute_difference_in_changes_between_members_as_percent_of_their_mean_size": 11.9}, "optB88-vdW against rev-vdW-DF2": {"on_each_member's_sign": {"agree": 18, "disagree": 0}, "on_each_pair's_order": {"agree": 115, "disagree": 0, "too_close_to_tell": 38}, "mean_difference": 6.94, "mean_absolute_difference_as_percent_of_the_mean_size": 1.2, "mean_absolute_difference_in_changes_between_members_as_percent_of_their_mean_size": 9.7}, "RPBE against rev-vdW-DF2": {"on_each_member's_sign": {"agree": 5, "disagree": 0}, "on_each_pair's_order": {"agree": 8, "disagree": 0, "too_close_to_tell": 2}, "mean_difference": 20.0, "mean_absolute_difference_as_percent_of_the_mean_size": 18.1, "mean_absolute_difference_in_changes_between_members_as_percent_of_their_mean_size": 137.5}}}, {"quantity": "the lowest temperature at which the precursor by itself goes on depositing its metal, or a carbide, nitride, oxide or phosphide of it, in K", "methods_and_checks": ["Our own mean-field simulations of thermal ALD on one face of the film, every 25 °C from 50 to 650 °C, with rate constants from plane-wave DFT: rev-vdW-DF2's structures and vibrations, and each functional's single points. Doses are 10 Pa of the precursor for 2 s and 100 Pa of each co-reactant for 10 s. optB88-vdW is close kin to rev-vdW-DF2, and RPBE has no dispersion, which can give a molecule a false barrier to landing. The model has only the film's own surface and buries free carbon only where a quantity says so, so it can miss the decomposition that ends a real window. It assumes that by-products never return, so that an uphill cycle can run, that a dose of Si or B limits itself, and that just one layer of a compound film can react in a cycle, and mixes freely. It also assumes that H and a co-reactant's own species don't crowd the precursor's, though in DFT's layers they do. Many windows rest on that, so a note gives rev-vdW-DF2's value with shared crowding where it differs. Each cycle has its own list of steps, whose choice can change a carbon-bearing precursor's growth hundreds of times, and decide whether there is any. A full layer can jam, since a step's products need their whole size in it, which can give a false lack of growth. Growth can be very sensitive to those sizes: making one residue 7% smaller cut one cycle's a hundredfold, and giving fragments that differ only in H their own sizes, in place of one, moved some onsets by over 200 K, in several functionals alike. Growth counts as the film's where it's near its composition, the precursor doesn't go on depositing with its residues, and no one foreign solid stays favoured, with over one atom a nm² of its foreign elements on the face, through all the doses (in unlimited growth, the precursor's) of the last cycle, or of most of the last ones where they swing. One usually is after some dose, so a real film may be impure. Growth doesn't count as self-limited where a longer dose of the precursor, or of a co-reactant with Al or Zn, was found to raise the deposit steeply, to several layers. All four functionals put every checked deposition from a halide, a carbonyl or RuO4 too far uphill, by about half of its enthalpy's mean size, so a lack of growth, or etching, may be false even where they agree. This model missed our pass mark against published processes (70% of each outcome right, and temperatures within 50 K, better than guessing their median and 75% in order). So did an earlier version, whose cases guided its changes. It ran at its own doses, on flat faces, and is fitted to no case, but wasn't built blind to any. Growth counted, self-limited or not, at any temperature that the paper tried, unless one foreign solid stayed favoured. The figures are rev-vdW-DF2's. Its new cases are too few for a pass. Of 6 processes that grew the metal, it grew it in 3, but all of those are just old cases with one more dose. In 6 that grew an oxide or a nitride, it grew no metal, but nothing else either. For 7 precursors, its temperatures of decomposition were a mean 219 K from the published ones (42% of the absolute temperature; +162 K with its sign), or 120 K (23%; +40 K) if their carbon can become graphite, against 85 K for guessing their median. Many of the published ones are only upper bounds, and one is disputed. On the old cases, which are no test of the changes, it grew the metal in 19 of the 24 that did (RPBE in 4, and rev-vdW-DF2 in 2 if every adsorbate crowds every other), and wrongly in 3 of the 11 that didn't. It was off by 78 K (16%; +58 K) in 18 lowest reported temperatures of growth, against 47 K for guessing, and by 267 K (50%; +255 K) in 8 of decomposition, or 126 K (24%; +37 K) with graphite, against 86 K. Temperatures outside 50 to 650 °C count as those ends, and without graphite 9 of the 15 precursors didn't decompose below 650 °C. Most of the processes that grew the metal burn the ligands of Ru, Rh or Ir, and none confirms the model's growth from a chloride, or of a silicide or an aluminide. The model also missed our pass mark on published processes for Co, Cu, Ni, Pt, W and four nitrides, with no silicide or aluminide among them. They were listed beforehand, but the model was then changed after runs on closely related cycles, and a few weren't calculated. In rev-vdW-DF2 it grew the metal in 13 of 15 that did (7 if every adsorbate crowds every other, and 4 in RPBE), though two of those were only a Cu precursor's own decomposition. The count stayed at 13 until more of nitrogen's steps were added, which made it 14, but that came after these results had been seen, so the gain is no test. It grew the metal in just 2 of 12 more that had been set aside as poorer tests. It grew a conducting nitride in 2 of 10 that did, and only from 450 °C. Of 28 that gave an oxide, another nitride or nothing, it wrongly grew the conductor in 11 (4 with that crowding), and nothing in 14. With O₂ or O₃ as the only co-reactant, all 12 processes of Co, Cu, Ni and W really gave oxides, but it gave the metal in 7. It was off by a mean 122 K (23% of the absolute temperature; +89 K with its sign) in 11 lowest reported temperatures of growth, most of all on the nitrides, against 79 K for guessing their median. In 11 temperatures of decomposition, many only bounds and none on Cu or Ni, it was off by 264 K (51%; +264 K), or 135 K (26%; +84 K) with graphite, against 66 K. Those figures count as 650 °C the 2 that didn't grow below that, and the 7 that didn't decompose (1 with graphite)."], "members": [{"member": "Rh(C2H4)2(acac)", "note": "No temperature can be given in rev-vdW-DF2, r²SCAN+rVV10, optB88-vdW and RPBE. The precursor's carbon has no sink in the model's main runs, so any that stays shuts the face, and limits the growth by assumption. A lack of deposition by the precursor alone, or a window's upper end, is therefore no sign that it's stable. In the other limit, if its carbon can also become graphite with no barrier, which may be too easy, the precursor alone first goes on depositing at 150 °C in rev-vdW-DF2. Only bare C atoms and chains become graphite, so any other fragments can jam the face, and delay that by over 100 K. Near or below the simulated amounts of CHC*, DFT's layers rebuild the face or react, so their saturation is unsure, and a real face may go on reacting."}, {"member": "Rh(C2H4)2Cp", "note": "No temperature can be given in rev-vdW-DF2, r²SCAN+rVV10, optB88-vdW and RPBE. The precursor's carbon has no sink in the model's main runs, so any that stays shuts the face, and limits the growth by assumption. A lack of deposition by the precursor alone, or a window's upper end, is therefore no sign that it's stable. In the other limit, if its carbon can also become graphite with no barrier, which may be too easy, the precursor alone first goes on depositing at 350 °C in rev-vdW-DF2. Only bare C atoms and chains become graphite, so any other fragments can jam the face, and delay that by over 100 K."}, {"member": "Rh(CH2CHCH2)(CO)2", "note": "With shared crowding, 473 K. The precursor's carbon has no sink in the model's main runs, so any that stays shuts the face, and limits the growth by assumption. A lack of deposition by the precursor alone, or a window's upper end, is therefore no sign that it's stable. In the other limit, if its carbon can also become graphite with no barrier, which may be too easy, the precursor alone first goes on depositing at 200 °C in rev-vdW-DF2. Only bare C atoms and chains become graphite, so any other fragments can jam the face, and delay that by over 100 K.", "rev-vdW-DF2": 498.0, "r²SCAN+rVV10": 498.0, "optB88-vdW": 473.0, "RPBE": 473.0}, {"member": "Rh(CH2CHCH2)3", "note": "No temperature can be given in RPBE. With shared crowding, 698 K. As the precursor lands, a ligand already lets go of much of its hold on the metal, so its binding includes that, and its first barriers aren't those of the whole molecule. Whether a search finds such a form is partly chance, and can make similar precursors' binding differ by over 2 eV. The precursor's carbon has no sink in the model's main runs, so any that stays shuts the face, and limits the growth by assumption. A lack of deposition by the precursor alone, or a window's upper end, is therefore no sign that it's stable. In the other limit, if its carbon can also become graphite with no barrier, which may be too easy, the precursor alone first goes on depositing at 175 °C in rev-vdW-DF2. Only bare C atoms and chains become graphite, so any other fragments can jam the face, and delay that by over 100 K.", "rev-vdW-DF2": 673.0, "r²SCAN+rVV10": 698.0, "optB88-vdW": 573.0}, {"member": "Rh(CH2CHCHCH2)Cp", "note": "No temperature can be given in RPBE. As the precursor lands, a ligand already lets go of much of its hold on the metal, so its binding includes that, and its first barriers aren't those of the whole molecule. Whether a search finds such a form is partly chance, and can make similar precursors' binding differ by over 2 eV. The precursor's carbon has no sink in the model's main runs, so any that stays shuts the face, and limits the growth by assumption. A lack of deposition by the precursor alone, or a window's upper end, is therefore no sign that it's stable. In the other limit, if its carbon can also become graphite with no barrier, which may be too easy, the precursor alone first goes on depositing at 450 °C in rev-vdW-DF2. Only bare C atoms and chains become graphite, so any other fragments can jam the face, and delay that by over 100 K.", "rev-vdW-DF2": 823.0, "r²SCAN+rVV10": 848.0, "optB88-vdW": 798.0}, {"member": "Rh(EtCp)(CO)2", "note": "With shared crowding, 673 K. The precursor's carbon has no sink in the model's main runs, so any that stays shuts the face, and limits the growth by assumption. A lack of deposition by the precursor alone, or a window's upper end, is therefore no sign that it's stable. In the other limit, if its carbon can also become graphite with no barrier, which may be too easy, the precursor alone first goes on depositing at 325 °C in rev-vdW-DF2. Only bare C atoms and chains become graphite, so any other fragments can jam the face, and delay that by over 100 K.", "rev-vdW-DF2": 773.0, "r²SCAN+rVV10": 823.0, "optB88-vdW": 673.0, "RPBE": 348.0}, {"member": "Rh(EtCp)(chd)", "note": "No temperature can be given in rev-vdW-DF2, r²SCAN+rVV10, optB88-vdW and RPBE. The precursor's carbon has no sink in the model's main runs, so any that stays shuts the face, and limits the growth by assumption. A lack of deposition by the precursor alone, or a window's upper end, is therefore no sign that it's stable. In the other limit, if its carbon can also become graphite with no barrier, which may be too easy, the precursor alone first goes on depositing at 325 °C in rev-vdW-DF2. Only bare C atoms and chains become graphite, so any other fragments can jam the face, and delay that by over 100 K."}, {"member": "Rh(EtCp)(cod)", "note": "No temperature can be given in rev-vdW-DF2, r²SCAN+rVV10, optB88-vdW and RPBE. The precursor's carbon has no sink in the model's main runs, so any that stays shuts the face, and limits the growth by assumption. A lack of deposition by the precursor alone, or a window's upper end, is therefore no sign that it's stable. In the other limit, if its carbon can also become graphite with no barrier, which may be too easy, the precursor alone first goes on depositing at 325 °C in rev-vdW-DF2. Only bare C atoms and chains become graphite, so any other fragments can jam the face, and delay that by over 100 K."}, {"member": "Rh(Me-amd)(CO)2", "note": "The precursor's carbon has no sink in the model's main runs, so any that stays shuts the face, and limits the growth by assumption. A lack of deposition by the precursor alone, or a window's upper end, is therefore no sign that it's stable. In the other limit, if its carbon can also become graphite with no barrier, which may be too easy, the precursor alone first goes on depositing at 275 °C in rev-vdW-DF2. Only bare C atoms and chains become graphite, so any other fragments can jam the face, and delay that by over 100 K.", "rev-vdW-DF2": 548.0, "r²SCAN+rVV10": 573.0, "optB88-vdW": 548.0, "RPBE": 373.0}, {"member": "Rh(MeCp)(chd)", "note": "No temperature can be given in rev-vdW-DF2, r²SCAN+rVV10 and RPBE. The precursor's carbon has no sink in the model's main runs, so any that stays shuts the face, and limits the growth by assumption. A lack of deposition by the precursor alone, or a window's upper end, is therefore no sign that it's stable. In the other limit, if its carbon can also become graphite with no barrier, which may be too easy, the precursor alone first goes on depositing at 375 °C in rev-vdW-DF2. Only bare C atoms and chains become graphite, so any other fragments can jam the face, and delay that by over 100 K.", "optB88-vdW": 848.0}, {"member": "Rh(acac)(CO)2", "note": "No temperature can be given in RPBE. The precursor's carbon has no sink in the model's main runs, so any that stays shuts the face, and limits the growth by assumption. A lack of deposition by the precursor alone, or a window's upper end, is therefore no sign that it's stable. In the other limit, if its carbon can also become graphite with no barrier, which may be too easy, the precursor alone first goes on depositing at 150 °C in rev-vdW-DF2. Only bare C atoms and chains become graphite, so any other fragments can jam the face, and delay that by over 100 K. Near or below the simulated amounts of CHC*, DFT's layers rebuild the face or react, so their saturation is unsure, and a real face may go on reacting.", "rev-vdW-DF2": 523.0, "r²SCAN+rVV10": 548.0, "optB88-vdW": 473.0}, {"member": "Rh(acac)(cod)", "note": "No temperature can be given in rev-vdW-DF2, r²SCAN+rVV10, optB88-vdW and RPBE. The precursor's carbon has no sink in the model's main runs, so any that stays shuts the face, and limits the growth by assumption. A lack of deposition by the precursor alone, or a window's upper end, is therefore no sign that it's stable. In the other limit, if its carbon can also become graphite with no barrier, which may be too easy, the precursor alone first goes on depositing at 375 °C in rev-vdW-DF2. Only bare C atoms and chains become graphite, so any other fragments can jam the face, and delay that by over 100 K."}, {"member": "Rh(acac)3", "note": "No temperature can be given in rev-vdW-DF2, r²SCAN+rVV10, optB88-vdW and RPBE. The precursor's carbon has no sink in the model's main runs, so any that stays shuts the face, and limits the growth by assumption. A lack of deposition by the precursor alone, or a window's upper end, is therefore no sign that it's stable. In the other limit, if its carbon can also become graphite with no barrier, which may be too easy, the precursor alone first goes on depositing at 225 °C in rev-vdW-DF2. Only bare C atoms and chains become graphite, so any other fragments can jam the face, and delay that by over 100 K."}, {"member": "Rh(cod)Cp", "note": "No temperature can be given in rev-vdW-DF2, r²SCAN+rVV10, optB88-vdW and RPBE. The precursor's carbon has no sink in the model's main runs, so any that stays shuts the face, and limits the growth by assumption. A lack of deposition by the precursor alone, or a window's upper end, is therefore no sign that it's stable. In the other limit, if its carbon can also become graphite with no barrier, which may be too easy, the precursor alone first goes on depositing at 375 °C in rev-vdW-DF2. Only bare C atoms and chains become graphite, so any other fragments can jam the face, and delay that by over 100 K."}, {"member": "Rh(hfac)(CO)2", "note": "No temperature can be given in rev-vdW-DF2, r²SCAN+rVV10, optB88-vdW and RPBE. The precursor's carbon has no sink in the model's main runs, so any that stays shuts the face, and limits the growth by assumption. A lack of deposition by the precursor alone, or a window's upper end, is therefore no sign that it's stable. In the other limit, if its carbon can also become graphite with no barrier, which may be too easy, the precursor alone still stops up to 650 °C in rev-vdW-DF2. Other residues, or fragments that don't reach bare C, can still shut the face, so that is no sign of stability either."}, {"member": "RhCl3", "note": "Its outcome depends on steps whose tops weren't found. In rev-vdW-DF2, if it is as volatile as RhI3, RhCl3's dose is over 10,000 times its vapour pressure at 50 to 575 °C, so it would probably just condense there. The model doesn't let it, so any growth there may be false.", "rev-vdW-DF2": 523.0, "r²SCAN+rVV10": 573.0, "optB88-vdW": 523.0, "RPBE": 423.0}, {"member": "RhCp(CO)2", "note": "No temperature can be given in rev-vdW-DF2, r²SCAN+rVV10, optB88-vdW and RPBE. The precursor's carbon has no sink in the model's main runs, so any that stays shuts the face, and limits the growth by assumption. A lack of deposition by the precursor alone, or a window's upper end, is therefore no sign that it's stable. In the other limit, if its carbon can also become graphite with no barrier, which may be too easy, the precursor alone first goes on depositing at 400 °C in rev-vdW-DF2. Only bare C atoms and chains become graphite, so any other fragments can jam the face, and delay that by over 100 K."}, {"member": "RhF6", "note": "None up to 923 K in rev-vdW-DF2, r²SCAN+rVV10, optB88-vdW and RPBE. RhF4 or RhF5 leaves as fast as its vapour pressure in the model allows at 100 °C in rev-vdW-DF2; 150 °C in r²SCAN+rVV10; 150 °C in optB88-vdW. That rate is an upper bound, and the pressure can be several powers of ten off, so any etching, onset or end of growth there is unsure. Near or below the simulated amounts of F*, DFT's layers rebuild the face or react, so their saturation is unsure, and a real face may go on reacting."}, {"member": "RhH(CO)4", "note": "Perhaps lower in optB88-vdW and RPBE. The precursor's carbon has no sink in the model's main runs, so any that stays shuts the face, and limits the growth by assumption. A lack of deposition by the precursor alone, or a window's upper end, is therefore no sign that it's stable. In the other limit, if its carbon can also become graphite with no barrier, which may be too easy, the precursor alone first goes on depositing at 75 °C in rev-vdW-DF2. Only bare C atoms and chains become graphite, so any other fragments can jam the face, and delay that by over 100 K.", "rev-vdW-DF2": 348.0, "r²SCAN+rVV10": 373.0, "optB88-vdW": 323.0, "RPBE": 323.0}, {"member": "RhH(PF3)4", "note": "None up to 923 K in RPBE. Perhaps lower in rev-vdW-DF2, r²SCAN+rVV10 and optB88-vdW.", "rev-vdW-DF2": 323.0, "r²SCAN+rVV10": 323.0, "optB88-vdW": 323.0}, {"member": "[RhCl(CO)2]2", "note": "Its outcome depends on steps whose tops weren't found. The precursor's carbon has no sink in the model's main runs, so any that stays shuts the face, and limits the growth by assumption. A lack of deposition by the precursor alone, or a window's upper end, is therefore no sign that it's stable. In the other limit, if its carbon can also become graphite with no barrier, which may be too easy, the precursor alone first goes on depositing at 250 °C in rev-vdW-DF2. Only bare C atoms and chains become graphite, so any other fragments can jam the face, and delay that by over 100 K. RhCl3 (which is assumed to be as volatile as RhI3) leaves as fast as its vapour pressure in the model allows at 475 to 650 °C in rev-vdW-DF2; 550 to 650 °C in r²SCAN+rVV10; 525 to 650 °C in optB88-vdW. That rate is an upper bound, and the pressure can be several powers of ten off, so any etching, onset or end of growth there is unsure.", "rev-vdW-DF2": 523.0, "r²SCAN+rVV10": 573.0, "optB88-vdW": 523.0, "RPBE": 423.0}, {"member": "[RhCl(PF3)2]2", "note": "Its outcome depends on steps whose tops weren't found. RhCl3 (which is assumed to be as volatile as RhI3) leaves as fast as its vapour pressure in the model allows at 550 to 625 °C in r²SCAN+rVV10; 525 °C in optB88-vdW. That rate is an upper bound, and the pressure can be several powers of ten off, so any etching, onset or end of growth there is unsure.", "rev-vdW-DF2": 648.0, "r²SCAN+rVV10": 698.0, "optB88-vdW": 623.0, "RPBE": 548.0}], "agreement": {"all methods but RPBE": {"on_each_member's_sign": {"agree": 11, "disagree": 0}, "on_each_pair's_order": {"agree": 42, "disagree": 0, "too_close_to_tell": 13}}, "all methods": {"on_each_member's_sign": {"agree": 11, "disagree": 0}, "on_each_pair's_order": {"agree": 35, "disagree": 7, "too_close_to_tell": 13}}, "rev-vdW-DF2 against optB88-vdW": {"on_each_member's_sign": {"agree": 11, "disagree": 0}, "on_each_pair's_order": {"agree": 43, "disagree": 0, "too_close_to_tell": 12}, "mean_difference": 31.8, "mean_absolute_difference_as_percent_of_the_mean_size": 6.0, "mean_absolute_difference_in_changes_between_members_as_percent_of_their_mean_size": 24.7}, "r²SCAN+rVV10 against optB88-vdW": {"on_each_member's_sign": {"agree": 11, "disagree": 0}, "on_each_pair's_order": {"agree": 44, "disagree": 0, "too_close_to_tell": 11}, "mean_difference": 61.4, "mean_absolute_difference_as_percent_of_the_mean_size": 11.5, "mean_absolute_difference_in_changes_between_members_as_percent_of_their_mean_size": 30.3}, "RPBE against optB88-vdW": {"on_each_member's_sign": {"agree": 7, "disagree": 0}, "on_each_pair's_order": {"agree": 9, "disagree": 7, "too_close_to_tell": 5}, "mean_difference": -111.0, "mean_absolute_difference_as_percent_of_the_mean_size": 21.0, "mean_absolute_difference_in_changes_between_members_as_percent_of_their_mean_size": 98.2}}}, {"quantity": "the lowest temperature at which one dose of the precursor by itself leaves a C atom a nm² in broken ligands, in K", "methods_and_checks": ["Our own mean-field simulations of thermal ALD on one face of the film, every 25 °C from 50 to 650 °C, with rate constants from plane-wave DFT: rev-vdW-DF2's structures and vibrations, and each functional's single points. Doses are 10 Pa of the precursor for 2 s and 100 Pa of each co-reactant for 10 s. optB88-vdW is close kin to rev-vdW-DF2, and RPBE has no dispersion, which can give a molecule a false barrier to landing. The model has only the film's own surface and buries free carbon only where a quantity says so, so it can miss the decomposition that ends a real window. It assumes that by-products never return, so that an uphill cycle can run, that a dose of Si or B limits itself, and that just one layer of a compound film can react in a cycle, and mixes freely. It also assumes that H and a co-reactant's own species don't crowd the precursor's, though in DFT's layers they do. Many windows rest on that, so a note gives rev-vdW-DF2's value with shared crowding where it differs. Each cycle has its own list of steps, whose choice can change a carbon-bearing precursor's growth hundreds of times, and decide whether there is any. A full layer can jam, since a step's products need their whole size in it, which can give a false lack of growth. Growth can be very sensitive to those sizes: making one residue 7% smaller cut one cycle's a hundredfold, and giving fragments that differ only in H their own sizes, in place of one, moved some onsets by over 200 K, in several functionals alike. Growth counts as the film's where it's near its composition, the precursor doesn't go on depositing with its residues, and no one foreign solid stays favoured, with over one atom a nm² of its foreign elements on the face, through all the doses (in unlimited growth, the precursor's) of the last cycle, or of most of the last ones where they swing. One usually is after some dose, so a real film may be impure. Growth doesn't count as self-limited where a longer dose of the precursor, or of a co-reactant with Al or Zn, was found to raise the deposit steeply, to several layers. All four functionals put every checked deposition from a halide, a carbonyl or RuO4 too far uphill, by about half of its enthalpy's mean size, so a lack of growth, or etching, may be false even where they agree. This model missed our pass mark against published processes (70% of each outcome right, and temperatures within 50 K, better than guessing their median and 75% in order). So did an earlier version, whose cases guided its changes. It ran at its own doses, on flat faces, and is fitted to no case, but wasn't built blind to any. Growth counted, self-limited or not, at any temperature that the paper tried, unless one foreign solid stayed favoured. The figures are rev-vdW-DF2's. Its new cases are too few for a pass. Of 6 processes that grew the metal, it grew it in 3, but all of those are just old cases with one more dose. In 6 that grew an oxide or a nitride, it grew no metal, but nothing else either. For 7 precursors, its temperatures of decomposition were a mean 219 K from the published ones (42% of the absolute temperature; +162 K with its sign), or 120 K (23%; +40 K) if their carbon can become graphite, against 85 K for guessing their median. Many of the published ones are only upper bounds, and one is disputed. On the old cases, which are no test of the changes, it grew the metal in 19 of the 24 that did (RPBE in 4, and rev-vdW-DF2 in 2 if every adsorbate crowds every other), and wrongly in 3 of the 11 that didn't. It was off by 78 K (16%; +58 K) in 18 lowest reported temperatures of growth, against 47 K for guessing, and by 267 K (50%; +255 K) in 8 of decomposition, or 126 K (24%; +37 K) with graphite, against 86 K. Temperatures outside 50 to 650 °C count as those ends, and without graphite 9 of the 15 precursors didn't decompose below 650 °C. Most of the processes that grew the metal burn the ligands of Ru, Rh or Ir, and none confirms the model's growth from a chloride, or of a silicide or an aluminide. The model also missed our pass mark on published processes for Co, Cu, Ni, Pt, W and four nitrides, with no silicide or aluminide among them. They were listed beforehand, but the model was then changed after runs on closely related cycles, and a few weren't calculated. In rev-vdW-DF2 it grew the metal in 13 of 15 that did (7 if every adsorbate crowds every other, and 4 in RPBE), though two of those were only a Cu precursor's own decomposition. The count stayed at 13 until more of nitrogen's steps were added, which made it 14, but that came after these results had been seen, so the gain is no test. It grew the metal in just 2 of 12 more that had been set aside as poorer tests. It grew a conducting nitride in 2 of 10 that did, and only from 450 °C. Of 28 that gave an oxide, another nitride or nothing, it wrongly grew the conductor in 11 (4 with that crowding), and nothing in 14. With O₂ or O₃ as the only co-reactant, all 12 processes of Co, Cu, Ni and W really gave oxides, but it gave the metal in 7. It was off by a mean 122 K (23% of the absolute temperature; +89 K with its sign) in 11 lowest reported temperatures of growth, most of all on the nitrides, against 79 K for guessing their median. In 11 temperatures of decomposition, many only bounds and none on Cu or Ni, it was off by 264 K (51%; +264 K), or 135 K (26%; +84 K) with graphite, against 66 K. Those figures count as 650 °C the 2 that didn't grow below that, and the 7 that didn't decompose (1 with graphite)."], "members": [{"member": "Rh(C2H4)2(acac)", "note": "None up to 923 K in RPBE. Perhaps lower in rev-vdW-DF2, r²SCAN+rVV10 and optB88-vdW. The precursor's carbon has no sink in the model's main runs, so any that stays shuts the face, and limits the growth by assumption. A lack of deposition by the precursor alone, or a window's upper end, is therefore no sign that it's stable. In the other limit, if its carbon can also become graphite with no barrier, which may be too easy, the precursor alone first goes on depositing at 150 °C in rev-vdW-DF2. Only bare C atoms and chains become graphite, so any other fragments can jam the face, and delay that by over 100 K. Near or below the simulated amounts of CHC*, DFT's layers rebuild the face or react, so their saturation is unsure, and a real face may go on reacting.", "rev-vdW-DF2": 323.0, "r²SCAN+rVV10": 323.0, "optB88-vdW": 323.0}, {"member": "Rh(C2H4)2Cp", "note": "None up to 923 K in RPBE. Perhaps lower in rev-vdW-DF2, r²SCAN+rVV10 and optB88-vdW. The precursor's carbon has no sink in the model's main runs, so any that stays shuts the face, and limits the growth by assumption. A lack of deposition by the precursor alone, or a window's upper end, is therefore no sign that it's stable. In the other limit, if its carbon can also become graphite with no barrier, which may be too easy, the precursor alone first goes on depositing at 350 °C in rev-vdW-DF2. Only bare C atoms and chains become graphite, so any other fragments can jam the face, and delay that by over 100 K.", "rev-vdW-DF2": 323.0, "r²SCAN+rVV10": 323.0, "optB88-vdW": 323.0}, {"member": "Rh(CH2CHCH2)(CO)2", "note": "Perhaps lower in rev-vdW-DF2, r²SCAN+rVV10, optB88-vdW and RPBE. The precursor's carbon has no sink in the model's main runs, so any that stays shuts the face, and limits the growth by assumption. A lack of deposition by the precursor alone, or a window's upper end, is therefore no sign that it's stable. In the other limit, if its carbon can also become graphite with no barrier, which may be too easy, the precursor alone first goes on depositing at 200 °C in rev-vdW-DF2. Only bare C atoms and chains become graphite, so any other fragments can jam the face, and delay that by over 100 K.", "rev-vdW-DF2": 323.0, "r²SCAN+rVV10": 323.0, "optB88-vdW": 323.0, "RPBE": 323.0}, {"member": "Rh(CH2CHCH2)3", "note": "Perhaps lower in rev-vdW-DF2, r²SCAN+rVV10, optB88-vdW and RPBE. As the precursor lands, a ligand already lets go of much of its hold on the metal, so its binding includes that, and its first barriers aren't those of the whole molecule. Whether a search finds such a form is partly chance, and can make similar precursors' binding differ by over 2 eV. The precursor's carbon has no sink in the model's main runs, so any that stays shuts the face, and limits the growth by assumption. A lack of deposition by the precursor alone, or a window's upper end, is therefore no sign that it's stable. In the other limit, if its carbon can also become graphite with no barrier, which may be too easy, the precursor alone first goes on depositing at 175 °C in rev-vdW-DF2. Only bare C atoms and chains become graphite, so any other fragments can jam the face, and delay that by over 100 K.", "rev-vdW-DF2": 323.0, "r²SCAN+rVV10": 323.0, "optB88-vdW": 323.0, "RPBE": 323.0}, {"member": "Rh(CH2CHCHCH2)Cp", "note": "Perhaps lower in rev-vdW-DF2, r²SCAN+rVV10, optB88-vdW and RPBE. As the precursor lands, a ligand already lets go of much of its hold on the metal, so its binding includes that, and its first barriers aren't those of the whole molecule. Whether a search finds such a form is partly chance, and can make similar precursors' binding differ by over 2 eV. The precursor's carbon has no sink in the model's main runs, so any that stays shuts the face, and limits the growth by assumption. A lack of deposition by the precursor alone, or a window's upper end, is therefore no sign that it's stable. In the other limit, if its carbon can also become graphite with no barrier, which may be too easy, the precursor alone first goes on depositing at 450 °C in rev-vdW-DF2. Only bare C atoms and chains become graphite, so any other fragments can jam the face, and delay that by over 100 K.", "rev-vdW-DF2": 323.0, "r²SCAN+rVV10": 323.0, "optB88-vdW": 323.0, "RPBE": 323.0}, {"member": "Rh(EtCp)(CO)2", "note": "Perhaps lower in rev-vdW-DF2, r²SCAN+rVV10, optB88-vdW and RPBE. The precursor's carbon has no sink in the model's main runs, so any that stays shuts the face, and limits the growth by assumption. A lack of deposition by the precursor alone, or a window's upper end, is therefore no sign that it's stable. In the other limit, if its carbon can also become graphite with no barrier, which may be too easy, the precursor alone first goes on depositing at 325 °C in rev-vdW-DF2. Only bare C atoms and chains become graphite, so any other fragments can jam the face, and delay that by over 100 K.", "rev-vdW-DF2": 323.0, "r²SCAN+rVV10": 323.0, "optB88-vdW": 323.0, "RPBE": 323.0}, {"member": "Rh(EtCp)(chd)", "note": "None up to 923 K in RPBE. Perhaps lower in rev-vdW-DF2, r²SCAN+rVV10 and optB88-vdW. The precursor's carbon has no sink in the model's main runs, so any that stays shuts the face, and limits the growth by assumption. A lack of deposition by the precursor alone, or a window's upper end, is therefore no sign that it's stable. In the other limit, if its carbon can also become graphite with no barrier, which may be too easy, the precursor alone first goes on depositing at 325 °C in rev-vdW-DF2. Only bare C atoms and chains become graphite, so any other fragments can jam the face, and delay that by over 100 K.", "rev-vdW-DF2": 323.0, "r²SCAN+rVV10": 323.0, "optB88-vdW": 323.0}, {"member": "Rh(EtCp)(cod)", "note": "None up to 923 K in RPBE. Perhaps lower in rev-vdW-DF2, r²SCAN+rVV10 and optB88-vdW. The precursor's carbon has no sink in the model's main runs, so any that stays shuts the face, and limits the growth by assumption. A lack of deposition by the precursor alone, or a window's upper end, is therefore no sign that it's stable. In the other limit, if its carbon can also become graphite with no barrier, which may be too easy, the precursor alone first goes on depositing at 325 °C in rev-vdW-DF2. Only bare C atoms and chains become graphite, so any other fragments can jam the face, and delay that by over 100 K.", "rev-vdW-DF2": 323.0, "r²SCAN+rVV10": 323.0, "optB88-vdW": 323.0}, {"member": "Rh(Me-amd)(CO)2", "note": "Perhaps lower in rev-vdW-DF2, r²SCAN+rVV10, optB88-vdW and RPBE. The precursor's carbon has no sink in the model's main runs, so any that stays shuts the face, and limits the growth by assumption. A lack of deposition by the precursor alone, or a window's upper end, is therefore no sign that it's stable. In the other limit, if its carbon can also become graphite with no barrier, which may be too easy, the precursor alone first goes on depositing at 275 °C in rev-vdW-DF2. Only bare C atoms and chains become graphite, so any other fragments can jam the face, and delay that by over 100 K.", "rev-vdW-DF2": 323.0, "r²SCAN+rVV10": 323.0, "optB88-vdW": 323.0, "RPBE": 323.0}, {"member": "Rh(MeCp)(chd)", "note": "None up to 923 K in RPBE. Perhaps lower in rev-vdW-DF2, r²SCAN+rVV10 and optB88-vdW. The precursor's carbon has no sink in the model's main runs, so any that stays shuts the face, and limits the growth by assumption. A lack of deposition by the precursor alone, or a window's upper end, is therefore no sign that it's stable. In the other limit, if its carbon can also become graphite with no barrier, which may be too easy, the precursor alone first goes on depositing at 375 °C in rev-vdW-DF2. Only bare C atoms and chains become graphite, so any other fragments can jam the face, and delay that by over 100 K.", "rev-vdW-DF2": 323.0, "r²SCAN+rVV10": 323.0, "optB88-vdW": 323.0}, {"member": "Rh(acac)(CO)2", "note": "Perhaps lower in rev-vdW-DF2, r²SCAN+rVV10, optB88-vdW and RPBE. The precursor's carbon has no sink in the model's main runs, so any that stays shuts the face, and limits the growth by assumption. A lack of deposition by the precursor alone, or a window's upper end, is therefore no sign that it's stable. In the other limit, if its carbon can also become graphite with no barrier, which may be too easy, the precursor alone first goes on depositing at 150 °C in rev-vdW-DF2. Only bare C atoms and chains become graphite, so any other fragments can jam the face, and delay that by over 100 K. Near or below the simulated amounts of CHC*, DFT's layers rebuild the face or react, so their saturation is unsure, and a real face may go on reacting.", "rev-vdW-DF2": 323.0, "r²SCAN+rVV10": 323.0, "optB88-vdW": 323.0, "RPBE": 323.0}, {"member": "Rh(acac)(cod)", "note": "None up to 923 K in RPBE. Perhaps lower in rev-vdW-DF2, r²SCAN+rVV10 and optB88-vdW. The precursor's carbon has no sink in the model's main runs, so any that stays shuts the face, and limits the growth by assumption. A lack of deposition by the precursor alone, or a window's upper end, is therefore no sign that it's stable. In the other limit, if its carbon can also become graphite with no barrier, which may be too easy, the precursor alone first goes on depositing at 375 °C in rev-vdW-DF2. Only bare C atoms and chains become graphite, so any other fragments can jam the face, and delay that by over 100 K.", "rev-vdW-DF2": 323.0, "r²SCAN+rVV10": 323.0, "optB88-vdW": 323.0}, {"member": "Rh(acac)3", "note": "None up to 923 K in RPBE. Perhaps lower in rev-vdW-DF2, r²SCAN+rVV10 and optB88-vdW. The precursor's carbon has no sink in the model's main runs, so any that stays shuts the face, and limits the growth by assumption. A lack of deposition by the precursor alone, or a window's upper end, is therefore no sign that it's stable. In the other limit, if its carbon can also become graphite with no barrier, which may be too easy, the precursor alone first goes on depositing at 225 °C in rev-vdW-DF2. Only bare C atoms and chains become graphite, so any other fragments can jam the face, and delay that by over 100 K.", "rev-vdW-DF2": 323.0, "r²SCAN+rVV10": 323.0, "optB88-vdW": 323.0}, {"member": "Rh(cod)Cp", "note": "None up to 923 K in RPBE. Perhaps lower in rev-vdW-DF2, r²SCAN+rVV10 and optB88-vdW. The precursor's carbon has no sink in the model's main runs, so any that stays shuts the face, and limits the growth by assumption. A lack of deposition by the precursor alone, or a window's upper end, is therefore no sign that it's stable. In the other limit, if its carbon can also become graphite with no barrier, which may be too easy, the precursor alone first goes on depositing at 375 °C in rev-vdW-DF2. Only bare C atoms and chains become graphite, so any other fragments can jam the face, and delay that by over 100 K.", "rev-vdW-DF2": 323.0, "r²SCAN+rVV10": 323.0, "optB88-vdW": 323.0}, {"member": "Rh(hfac)(CO)2", "note": "Perhaps lower in rev-vdW-DF2 and optB88-vdW. The precursor's carbon has no sink in the model's main runs, so any that stays shuts the face, and limits the growth by assumption. A lack of deposition by the precursor alone, or a window's upper end, is therefore no sign that it's stable. In the other limit, if its carbon can also become graphite with no barrier, which may be too easy, the precursor alone still stops up to 650 °C in rev-vdW-DF2. Other residues, or fragments that don't reach bare C, can still shut the face, so that is no sign of stability either.", "rev-vdW-DF2": 323.0, "r²SCAN+rVV10": 348.0, "optB88-vdW": 323.0, "RPBE": 498.0}, {"member": "RhCp(CO)2", "note": "With shared crowding, 373 K. The precursor's carbon has no sink in the model's main runs, so any that stays shuts the face, and limits the growth by assumption. A lack of deposition by the precursor alone, or a window's upper end, is therefore no sign that it's stable. In the other limit, if its carbon can also become graphite with no barrier, which may be too easy, the precursor alone first goes on depositing at 400 °C in rev-vdW-DF2. Only bare C atoms and chains become graphite, so any other fragments can jam the face, and delay that by over 100 K.", "rev-vdW-DF2": 348.0, "r²SCAN+rVV10": 348.0, "optB88-vdW": 373.0, "RPBE": 373.0}, {"member": "RhH(CO)4", "note": "None up to 923 K in rev-vdW-DF2, r²SCAN+rVV10, optB88-vdW and RPBE. The precursor's carbon has no sink in the model's main runs, so any that stays shuts the face, and limits the growth by assumption. A lack of deposition by the precursor alone, or a window's upper end, is therefore no sign that it's stable. In the other limit, if its carbon can also become graphite with no barrier, which may be too easy, the precursor alone first goes on depositing at 75 °C in rev-vdW-DF2. Only bare C atoms and chains become graphite, so any other fragments can jam the face, and delay that by over 100 K."}, {"member": "[RhCl(CO)2]2", "note": "None up to 923 K in rev-vdW-DF2, r²SCAN+rVV10, optB88-vdW and RPBE. Its outcome depends on steps whose tops weren't found. The precursor's carbon has no sink in the model's main runs, so any that stays shuts the face, and limits the growth by assumption. A lack of deposition by the precursor alone, or a window's upper end, is therefore no sign that it's stable. In the other limit, if its carbon can also become graphite with no barrier, which may be too easy, the precursor alone first goes on depositing at 250 °C in rev-vdW-DF2. Only bare C atoms and chains become graphite, so any other fragments can jam the face, and delay that by over 100 K. RhCl3 (which is assumed to be as volatile as RhI3) leaves as fast as its vapour pressure in the model allows at 475 to 650 °C in rev-vdW-DF2; 550 to 650 °C in r²SCAN+rVV10; 525 to 650 °C in optB88-vdW. That rate is an upper bound, and the pressure can be several powers of ten off, so any etching, onset or end of growth there is unsure."}], "agreement": {"all methods but RPBE": {"on_each_member's_sign": {"agree": 16, "disagree": 0}, "on_each_pair's_order": {"agree": 0, "disagree": 0, "too_close_to_tell": 120}}, "all methods": {"on_each_member's_sign": {"agree": 16, "disagree": 0}, "on_each_pair's_order": {"agree": 0, "disagree": 1, "too_close_to_tell": 119}}, "r²SCAN+rVV10 against rev-vdW-DF2": {"on_each_member's_sign": {"agree": 16, "disagree": 0}, "on_each_pair's_order": {"agree": 0, "disagree": 0, "too_close_to_tell": 120}, "mean_difference": 1.56, "mean_absolute_difference_as_percent_of_the_mean_size": 0.5, "mean_absolute_difference_in_changes_between_members_as_percent_of_their_mean_size": null}, "optB88-vdW against rev-vdW-DF2": {"on_each_member's_sign": {"agree": 16, "disagree": 0}, "on_each_pair's_order": {"agree": 0, "disagree": 0, "too_close_to_tell": 120}, "mean_difference": 1.56, "mean_absolute_difference_as_percent_of_the_mean_size": 0.5, "mean_absolute_difference_in_changes_between_members_as_percent_of_their_mean_size": null}, "RPBE against rev-vdW-DF2": {"on_each_member's_sign": {"agree": 8, "disagree": 0}, "on_each_pair's_order": {"agree": 0, "disagree": 0, "too_close_to_tell": 28}, "mean_absolute_difference_as_percent_of_the_mean_size": 7.7, "mean_absolute_difference_in_changes_between_members_as_percent_of_their_mean_size": null}}}, {"quantity": "the lowest temperature at which the precursor by itself goes on depositing if its carbon can also become graphite with no barrier, in K", "methods_and_checks": ["Our own mean-field simulations of thermal ALD on one face of the film, every 25 °C from 50 to 650 °C, with rate constants from plane-wave DFT: rev-vdW-DF2's structures and vibrations, and each functional's single points. Doses are 10 Pa of the precursor for 2 s and 100 Pa of each co-reactant for 10 s. optB88-vdW is close kin to rev-vdW-DF2, and RPBE has no dispersion, which can give a molecule a false barrier to landing. The model has only the film's own surface and buries free carbon only where a quantity says so, so it can miss the decomposition that ends a real window. It assumes that by-products never return, so that an uphill cycle can run, that a dose of Si or B limits itself, and that just one layer of a compound film can react in a cycle, and mixes freely. It also assumes that H and a co-reactant's own species don't crowd the precursor's, though in DFT's layers they do. Many windows rest on that, so a note gives rev-vdW-DF2's value with shared crowding where it differs. Each cycle has its own list of steps, whose choice can change a carbon-bearing precursor's growth hundreds of times, and decide whether there is any. A full layer can jam, since a step's products need their whole size in it, which can give a false lack of growth. Growth can be very sensitive to those sizes: making one residue 7% smaller cut one cycle's a hundredfold, and giving fragments that differ only in H their own sizes, in place of one, moved some onsets by over 200 K, in several functionals alike. Growth counts as the film's where it's near its composition, the precursor doesn't go on depositing with its residues, and no one foreign solid stays favoured, with over one atom a nm² of its foreign elements on the face, through all the doses (in unlimited growth, the precursor's) of the last cycle, or of most of the last ones where they swing. One usually is after some dose, so a real film may be impure. Growth doesn't count as self-limited where a longer dose of the precursor, or of a co-reactant with Al or Zn, was found to raise the deposit steeply, to several layers. All four functionals put every checked deposition from a halide, a carbonyl or RuO4 too far uphill, by about half of its enthalpy's mean size, so a lack of growth, or etching, may be false even where they agree. This model missed our pass mark against published processes (70% of each outcome right, and temperatures within 50 K, better than guessing their median and 75% in order). So did an earlier version, whose cases guided its changes. It ran at its own doses, on flat faces, and is fitted to no case, but wasn't built blind to any. Growth counted, self-limited or not, at any temperature that the paper tried, unless one foreign solid stayed favoured. The figures are rev-vdW-DF2's. Its new cases are too few for a pass. Of 6 processes that grew the metal, it grew it in 3, but all of those are just old cases with one more dose. In 6 that grew an oxide or a nitride, it grew no metal, but nothing else either. For 7 precursors, its temperatures of decomposition were a mean 219 K from the published ones (42% of the absolute temperature; +162 K with its sign), or 120 K (23%; +40 K) if their carbon can become graphite, against 85 K for guessing their median. Many of the published ones are only upper bounds, and one is disputed. On the old cases, which are no test of the changes, it grew the metal in 19 of the 24 that did (RPBE in 4, and rev-vdW-DF2 in 2 if every adsorbate crowds every other), and wrongly in 3 of the 11 that didn't. It was off by 78 K (16%; +58 K) in 18 lowest reported temperatures of growth, against 47 K for guessing, and by 267 K (50%; +255 K) in 8 of decomposition, or 126 K (24%; +37 K) with graphite, against 86 K. Temperatures outside 50 to 650 °C count as those ends, and without graphite 9 of the 15 precursors didn't decompose below 650 °C. Most of the processes that grew the metal burn the ligands of Ru, Rh or Ir, and none confirms the model's growth from a chloride, or of a silicide or an aluminide. The model also missed our pass mark on published processes for Co, Cu, Ni, Pt, W and four nitrides, with no silicide or aluminide among them. They were listed beforehand, but the model was then changed after runs on closely related cycles, and a few weren't calculated. In rev-vdW-DF2 it grew the metal in 13 of 15 that did (7 if every adsorbate crowds every other, and 4 in RPBE), though two of those were only a Cu precursor's own decomposition. The count stayed at 13 until more of nitrogen's steps were added, which made it 14, but that came after these results had been seen, so the gain is no test. It grew the metal in just 2 of 12 more that had been set aside as poorer tests. It grew a conducting nitride in 2 of 10 that did, and only from 450 °C. Of 28 that gave an oxide, another nitride or nothing, it wrongly grew the conductor in 11 (4 with that crowding), and nothing in 14. With O₂ or O₃ as the only co-reactant, all 12 processes of Co, Cu, Ni and W really gave oxides, but it gave the metal in 7. It was off by a mean 122 K (23% of the absolute temperature; +89 K with its sign) in 11 lowest reported temperatures of growth, most of all on the nitrides, against 79 K for guessing their median. In 11 temperatures of decomposition, many only bounds and none on Cu or Ni, it was off by 264 K (51%; +264 K), or 135 K (26%; +84 K) with graphite, against 66 K. Those figures count as 650 °C the 2 that didn't grow below that, and the 7 that didn't decompose (1 with graphite)."], "members": [{"member": "Rh(C2H4)2(acac)", "note": "No temperature can be given in RPBE. The precursor's carbon has no sink in the model's main runs, so any that stays shuts the face, and limits the growth by assumption. A lack of deposition by the precursor alone, or a window's upper end, is therefore no sign that it's stable. In the other limit, if its carbon can also become graphite with no barrier, which may be too easy, the precursor alone first goes on depositing at 150 °C in rev-vdW-DF2. Only bare C atoms and chains become graphite, so any other fragments can jam the face, and delay that by over 100 K. Near or below the simulated amounts of CHC*, DFT's layers rebuild the face or react, so their saturation is unsure, and a real face may go on reacting.", "rev-vdW-DF2": 423.0, "r²SCAN+rVV10": 448.0, "optB88-vdW": 423.0}, {"member": "Rh(C2H4)2Cp", "note": "No temperature can be given in RPBE. The precursor's carbon has no sink in the model's main runs, so any that stays shuts the face, and limits the growth by assumption. A lack of deposition by the precursor alone, or a window's upper end, is therefore no sign that it's stable. In the other limit, if its carbon can also become graphite with no barrier, which may be too easy, the precursor alone first goes on depositing at 350 °C in rev-vdW-DF2. Only bare C atoms and chains become graphite, so any other fragments can jam the face, and delay that by over 100 K.", "rev-vdW-DF2": 623.0, "r²SCAN+rVV10": 648.0, "optB88-vdW": 648.0}, {"member": "Rh(CH2CHCH2)(CO)2", "note": "The precursor's carbon has no sink in the model's main runs, so any that stays shuts the face, and limits the growth by assumption. A lack of deposition by the precursor alone, or a window's upper end, is therefore no sign that it's stable. In the other limit, if its carbon can also become graphite with no barrier, which may be too easy, the precursor alone first goes on depositing at 200 °C in rev-vdW-DF2. Only bare C atoms and chains become graphite, so any other fragments can jam the face, and delay that by over 100 K.", "rev-vdW-DF2": 473.0, "r²SCAN+rVV10": 498.0, "optB88-vdW": 448.0, "RPBE": 448.0}, {"member": "Rh(CH2CHCH2)3", "note": "As the precursor lands, a ligand already lets go of much of its hold on the metal, so its binding includes that, and its first barriers aren't those of the whole molecule. Whether a search finds such a form is partly chance, and can make similar precursors' binding differ by over 2 eV. The precursor's carbon has no sink in the model's main runs, so any that stays shuts the face, and limits the growth by assumption. A lack of deposition by the precursor alone, or a window's upper end, is therefore no sign that it's stable. In the other limit, if its carbon can also become graphite with no barrier, which may be too easy, the precursor alone first goes on depositing at 175 °C in rev-vdW-DF2. Only bare C atoms and chains become graphite, so any other fragments can jam the face, and delay that by over 100 K.", "rev-vdW-DF2": 448.0, "r²SCAN+rVV10": 473.0, "optB88-vdW": 448.0, "RPBE": 423.0}, {"member": "Rh(CH2CHCHCH2)Cp", "note": "As the precursor lands, a ligand already lets go of much of its hold on the metal, so its binding includes that, and its first barriers aren't those of the whole molecule. Whether a search finds such a form is partly chance, and can make similar precursors' binding differ by over 2 eV. The precursor's carbon has no sink in the model's main runs, so any that stays shuts the face, and limits the growth by assumption. A lack of deposition by the precursor alone, or a window's upper end, is therefore no sign that it's stable. In the other limit, if its carbon can also become graphite with no barrier, which may be too easy, the precursor alone first goes on depositing at 450 °C in rev-vdW-DF2. Only bare C atoms and chains become graphite, so any other fragments can jam the face, and delay that by over 100 K.", "rev-vdW-DF2": 723.0, "r²SCAN+rVV10": 773.0, "optB88-vdW": 723.0, "RPBE": 648.0}, {"member": "Rh(EtCp)(CO)2", "note": "With shared crowding, 498 K. The precursor's carbon has no sink in the model's main runs, so any that stays shuts the face, and limits the growth by assumption. A lack of deposition by the precursor alone, or a window's upper end, is therefore no sign that it's stable. In the other limit, if its carbon can also become graphite with no barrier, which may be too easy, the precursor alone first goes on depositing at 325 °C in rev-vdW-DF2. Only bare C atoms and chains become graphite, so any other fragments can jam the face, and delay that by over 100 K.", "rev-vdW-DF2": 598.0, "r²SCAN+rVV10": 648.0, "optB88-vdW": 498.0, "RPBE": 348.0}, {"member": "Rh(EtCp)(chd)", "note": "No temperature can be given in RPBE. The precursor's carbon has no sink in the model's main runs, so any that stays shuts the face, and limits the growth by assumption. A lack of deposition by the precursor alone, or a window's upper end, is therefore no sign that it's stable. In the other limit, if its carbon can also become graphite with no barrier, which may be too easy, the precursor alone first goes on depositing at 325 °C in rev-vdW-DF2. Only bare C atoms and chains become graphite, so any other fragments can jam the face, and delay that by over 100 K.", "rev-vdW-DF2": 598.0, "r²SCAN+rVV10": 623.0, "optB88-vdW": 598.0}, {"member": "Rh(EtCp)(cod)", "note": "No temperature can be given in RPBE. The precursor's carbon has no sink in the model's main runs, so any that stays shuts the face, and limits the growth by assumption. A lack of deposition by the precursor alone, or a window's upper end, is therefore no sign that it's stable. In the other limit, if its carbon can also become graphite with no barrier, which may be too easy, the precursor alone first goes on depositing at 325 °C in rev-vdW-DF2. Only bare C atoms and chains become graphite, so any other fragments can jam the face, and delay that by over 100 K.", "rev-vdW-DF2": 598.0, "r²SCAN+rVV10": 623.0, "optB88-vdW": 623.0}, {"member": "Rh(Me-amd)(CO)2", "note": "The precursor's carbon has no sink in the model's main runs, so any that stays shuts the face, and limits the growth by assumption. A lack of deposition by the precursor alone, or a window's upper end, is therefore no sign that it's stable. In the other limit, if its carbon can also become graphite with no barrier, which may be too easy, the precursor alone first goes on depositing at 275 °C in rev-vdW-DF2. Only bare C atoms and chains become graphite, so any other fragments can jam the face, and delay that by over 100 K.", "rev-vdW-DF2": 548.0, "r²SCAN+rVV10": 573.0, "optB88-vdW": 548.0, "RPBE": 373.0}, {"member": "Rh(MeCp)(chd)", "note": "No temperature can be given in RPBE. The precursor's carbon has no sink in the model's main runs, so any that stays shuts the face, and limits the growth by assumption. A lack of deposition by the precursor alone, or a window's upper end, is therefore no sign that it's stable. In the other limit, if its carbon can also become graphite with no barrier, which may be too easy, the precursor alone first goes on depositing at 375 °C in rev-vdW-DF2. Only bare C atoms and chains become graphite, so any other fragments can jam the face, and delay that by over 100 K.", "rev-vdW-DF2": 648.0, "r²SCAN+rVV10": 673.0, "optB88-vdW": 648.0}, {"member": "Rh(acac)(CO)2", "note": "The precursor's carbon has no sink in the model's main runs, so any that stays shuts the face, and limits the growth by assumption. A lack of deposition by the precursor alone, or a window's upper end, is therefore no sign that it's stable. In the other limit, if its carbon can also become graphite with no barrier, which may be too easy, the precursor alone first goes on depositing at 150 °C in rev-vdW-DF2. Only bare C atoms and chains become graphite, so any other fragments can jam the face, and delay that by over 100 K. Near or below the simulated amounts of CHC*, DFT's layers rebuild the face or react, so their saturation is unsure, and a real face may go on reacting.", "rev-vdW-DF2": 423.0, "r²SCAN+rVV10": 448.0, "optB88-vdW": 423.0, "RPBE": 423.0}, {"member": "Rh(acac)(cod)", "note": "No temperature can be given in RPBE. The precursor's carbon has no sink in the model's main runs, so any that stays shuts the face, and limits the growth by assumption. A lack of deposition by the precursor alone, or a window's upper end, is therefore no sign that it's stable. In the other limit, if its carbon can also become graphite with no barrier, which may be too easy, the precursor alone first goes on depositing at 375 °C in rev-vdW-DF2. Only bare C atoms and chains become graphite, so any other fragments can jam the face, and delay that by over 100 K.", "rev-vdW-DF2": 648.0, "r²SCAN+rVV10": 673.0, "optB88-vdW": 723.0}, {"member": "Rh(acac)3", "note": "No temperature can be given in RPBE. The precursor's carbon has no sink in the model's main runs, so any that stays shuts the face, and limits the growth by assumption. A lack of deposition by the precursor alone, or a window's upper end, is therefore no sign that it's stable. In the other limit, if its carbon can also become graphite with no barrier, which may be too easy, the precursor alone first goes on depositing at 225 °C in rev-vdW-DF2. Only bare C atoms and chains become graphite, so any other fragments can jam the face, and delay that by over 100 K.", "rev-vdW-DF2": 498.0, "r²SCAN+rVV10": 498.0, "optB88-vdW": 473.0}, {"member": "Rh(cod)Cp", "note": "No temperature can be given in RPBE. The precursor's carbon has no sink in the model's main runs, so any that stays shuts the face, and limits the growth by assumption. A lack of deposition by the precursor alone, or a window's upper end, is therefore no sign that it's stable. In the other limit, if its carbon can also become graphite with no barrier, which may be too easy, the precursor alone first goes on depositing at 375 °C in rev-vdW-DF2. Only bare C atoms and chains become graphite, so any other fragments can jam the face, and delay that by over 100 K.", "rev-vdW-DF2": 648.0, "r²SCAN+rVV10": 673.0, "optB88-vdW": 673.0}, {"member": "Rh(hfac)(CO)2", "note": "No temperature can be given in rev-vdW-DF2, r²SCAN+rVV10, optB88-vdW and RPBE. The precursor's carbon has no sink in the model's main runs, so any that stays shuts the face, and limits the growth by assumption. A lack of deposition by the precursor alone, or a window's upper end, is therefore no sign that it's stable. In the other limit, if its carbon can also become graphite with no barrier, which may be too easy, the precursor alone still stops up to 650 °C in rev-vdW-DF2. Other residues, or fragments that don't reach bare C, can still shut the face, so that is no sign of stability either."}, {"member": "RhCp(CO)2", "note": "The precursor's carbon has no sink in the model's main runs, so any that stays shuts the face, and limits the growth by assumption. A lack of deposition by the precursor alone, or a window's upper end, is therefore no sign that it's stable. In the other limit, if its carbon can also become graphite with no barrier, which may be too easy, the precursor alone first goes on depositing at 400 °C in rev-vdW-DF2. Only bare C atoms and chains become graphite, so any other fragments can jam the face, and delay that by over 100 K.", "rev-vdW-DF2": 673.0, "r²SCAN+rVV10": 673.0, "optB88-vdW": 673.0, "RPBE": 598.0}, {"member": "RhH(CO)4", "note": "Perhaps lower in optB88-vdW and RPBE. The precursor's carbon has no sink in the model's main runs, so any that stays shuts the face, and limits the growth by assumption. A lack of deposition by the precursor alone, or a window's upper end, is therefore no sign that it's stable. In the other limit, if its carbon can also become graphite with no barrier, which may be too easy, the precursor alone first goes on depositing at 75 °C in rev-vdW-DF2. Only bare C atoms and chains become graphite, so any other fragments can jam the face, and delay that by over 100 K.", "rev-vdW-DF2": 348.0, "r²SCAN+rVV10": 373.0, "optB88-vdW": 323.0, "RPBE": 323.0}, {"member": "[RhCl(CO)2]2", "note": "Its outcome depends on steps whose tops weren't found. The precursor's carbon has no sink in the model's main runs, so any that stays shuts the face, and limits the growth by assumption. A lack of deposition by the precursor alone, or a window's upper end, is therefore no sign that it's stable. In the other limit, if its carbon can also become graphite with no barrier, which may be too easy, the precursor alone first goes on depositing at 250 °C in rev-vdW-DF2. Only bare C atoms and chains become graphite, so any other fragments can jam the face, and delay that by over 100 K. RhCl3 (which is assumed to be as volatile as RhI3) leaves as fast as its vapour pressure in the model allows at 475 to 650 °C in rev-vdW-DF2; 550 to 650 °C in r²SCAN+rVV10; 525 to 650 °C in optB88-vdW. That rate is an upper bound, and the pressure can be several powers of ten off, so any etching, onset or end of growth there is unsure.", "rev-vdW-DF2": 523.0, "r²SCAN+rVV10": 573.0, "optB88-vdW": 523.0, "RPBE": 423.0}], "agreement": {"all methods but RPBE": {"on_each_member's_sign": {"agree": 17, "disagree": 0}, "on_each_pair's_order": {"agree": 101, "disagree": 1, "too_close_to_tell": 34}}, "all methods": {"on_each_member's_sign": {"agree": 17, "disagree": 0}, "on_each_pair's_order": {"agree": 91, "disagree": 8, "too_close_to_tell": 37}}, "r²SCAN+rVV10 against rev-vdW-DF2": {"on_each_member's_sign": {"agree": 17, "disagree": 0}, "on_each_pair's_order": {"agree": 108, "disagree": 0, "too_close_to_tell": 28}, "mean_difference": 26.5, "mean_absolute_difference_as_percent_of_the_mean_size": 4.8, "mean_absolute_difference_in_changes_between_members_as_percent_of_their_mean_size": 10.7}, "optB88-vdW against rev-vdW-DF2": {"on_each_member's_sign": {"agree": 17, "disagree": 0}, "on_each_pair's_order": {"agree": 105, "disagree": 1, "too_close_to_tell": 30}, "mean_difference": -1.47, "mean_absolute_difference_as_percent_of_the_mean_size": 3.4, "mean_absolute_difference_in_changes_between_members_as_percent_of_their_mean_size": 27.5}, "RPBE against rev-vdW-DF2": {"on_each_member's_sign": {"agree": 9, "disagree": 0}, "on_each_pair's_order": {"agree": 20, "disagree": 7, "too_close_to_tell": 9}, "mean_difference": -83.3, "mean_absolute_difference_as_percent_of_the_mean_size": 15.8, "mean_absolute_difference_in_changes_between_members_as_percent_of_their_mean_size": 62.9}}}, {"quantity": "the width of the film's window of self-limited growth up to 400 °C, in K (25 for each temperature in it)", "methods_and_checks": ["Our own mean-field simulations of thermal ALD on one face of the film, every 25 °C from 50 to 650 °C, with rate constants from plane-wave DFT: rev-vdW-DF2's structures and vibrations, and each functional's single points. Doses are 10 Pa of the precursor for 2 s and 100 Pa of each co-reactant for 10 s. optB88-vdW is close kin to rev-vdW-DF2, and RPBE has no dispersion, which can give a molecule a false barrier to landing. The model has only the film's own surface and buries free carbon only where a quantity says so, so it can miss the decomposition that ends a real window. It assumes that by-products never return, so that an uphill cycle can run, that a dose of Si or B limits itself, and that just one layer of a compound film can react in a cycle, and mixes freely. It also assumes that H and a co-reactant's own species don't crowd the precursor's, though in DFT's layers they do. Many windows rest on that, so a note gives rev-vdW-DF2's value with shared crowding where it differs. Each cycle has its own list of steps, whose choice can change a carbon-bearing precursor's growth hundreds of times, and decide whether there is any. A full layer can jam, since a step's products need their whole size in it, which can give a false lack of growth. Growth can be very sensitive to those sizes: making one residue 7% smaller cut one cycle's a hundredfold, and giving fragments that differ only in H their own sizes, in place of one, moved some onsets by over 200 K, in several functionals alike. Growth counts as the film's where it's near its composition, the precursor doesn't go on depositing with its residues, and no one foreign solid stays favoured, with over one atom a nm² of its foreign elements on the face, through all the doses (in unlimited growth, the precursor's) of the last cycle, or of most of the last ones where they swing. One usually is after some dose, so a real film may be impure. Growth doesn't count as self-limited where a longer dose of the precursor, or of a co-reactant with Al or Zn, was found to raise the deposit steeply, to several layers. All four functionals put every checked deposition from a halide, a carbonyl or RuO4 too far uphill, by about half of its enthalpy's mean size, so a lack of growth, or etching, may be false even where they agree. This model missed our pass mark against published processes (70% of each outcome right, and temperatures within 50 K, better than guessing their median and 75% in order). So did an earlier version, whose cases guided its changes. It ran at its own doses, on flat faces, and is fitted to no case, but wasn't built blind to any. Growth counted, self-limited or not, at any temperature that the paper tried, unless one foreign solid stayed favoured. The figures are rev-vdW-DF2's. Its new cases are too few for a pass. Of 6 processes that grew the metal, it grew it in 3, but all of those are just old cases with one more dose. In 6 that grew an oxide or a nitride, it grew no metal, but nothing else either. For 7 precursors, its temperatures of decomposition were a mean 219 K from the published ones (42% of the absolute temperature; +162 K with its sign), or 120 K (23%; +40 K) if their carbon can become graphite, against 85 K for guessing their median. Many of the published ones are only upper bounds, and one is disputed. On the old cases, which are no test of the changes, it grew the metal in 19 of the 24 that did (RPBE in 4, and rev-vdW-DF2 in 2 if every adsorbate crowds every other), and wrongly in 3 of the 11 that didn't. It was off by 78 K (16%; +58 K) in 18 lowest reported temperatures of growth, against 47 K for guessing, and by 267 K (50%; +255 K) in 8 of decomposition, or 126 K (24%; +37 K) with graphite, against 86 K. Temperatures outside 50 to 650 °C count as those ends, and without graphite 9 of the 15 precursors didn't decompose below 650 °C. Most of the processes that grew the metal burn the ligands of Ru, Rh or Ir, and none confirms the model's growth from a chloride, or of a silicide or an aluminide. The model also missed our pass mark on published processes for Co, Cu, Ni, Pt, W and four nitrides, with no silicide or aluminide among them. They were listed beforehand, but the model was then changed after runs on closely related cycles, and a few weren't calculated. In rev-vdW-DF2 it grew the metal in 13 of 15 that did (7 if every adsorbate crowds every other, and 4 in RPBE), though two of those were only a Cu precursor's own decomposition. The count stayed at 13 until more of nitrogen's steps were added, which made it 14, but that came after these results had been seen, so the gain is no test. It grew the metal in just 2 of 12 more that had been set aside as poorer tests. It grew a conducting nitride in 2 of 10 that did, and only from 450 °C. Of 28 that gave an oxide, another nitride or nothing, it wrongly grew the conductor in 11 (4 with that crowding), and nothing in 14. With O₂ or O₃ as the only co-reactant, all 12 processes of Co, Cu, Ni and W really gave oxides, but it gave the metal in 7. It was off by a mean 122 K (23% of the absolute temperature; +89 K with its sign) in 11 lowest reported temperatures of growth, most of all on the nitrides, against 79 K for guessing their median. In 11 temperatures of decomposition, many only bounds and none on Cu or Ni, it was off by 264 K (51%; +264 K), or 135 K (26%; +84 K) with graphite, against 66 K. Those figures count as 650 °C the 2 that didn't grow below that, and the 7 that didn't decompose (1 with graphite)."], "members": [{"member": "Rh(C2H4)2(acac)", "note": "With shared crowding, 0 K. The precursor's own deposition leaves 0 K of rev-vdW-DF2's window if its carbon can also become graphite with no barrier. At 375 °C rev-vdW-DF2 favours solid C after Rh(C2H4)2(acac), by 1.04 eV an atom. The model keeps such atoms on top, for another dose to remove, so a real film may be less pure, or that solid. The precursor's carbon has no sink in the model's main runs, so any that stays shuts the face, and limits the growth by assumption. A lack of deposition by the precursor alone, or a window's upper end, is therefore no sign that it's stable. In the other limit, if its carbon can also become graphite with no barrier, which may be too easy, the precursor alone first goes on depositing at 150 °C in rev-vdW-DF2. Only bare C atoms and chains become graphite, so any other fragments can jam the face, and delay that by over 100 K. Near or below the simulated amounts of CHC*, DFT's layers rebuild the face or react, so their saturation is unsure, and a real face may go on reacting.", "rev-vdW-DF2": 100.0, "r²SCAN+rVV10": 75.0, "optB88-vdW": 100.0, "RPBE": 0.0}, {"member": "Rh(C2H4)2Cp", "note": "With shared crowding, 0 K. The precursor's own deposition leaves 0 K of rev-vdW-DF2's window if its carbon can also become graphite with no barrier. At 400 °C rev-vdW-DF2 favours solid C after Rh(C2H4)2Cp, by 0.85 eV an atom. The model keeps such atoms on top, for another dose to remove, so a real film may be less pure, or that solid. The precursor's carbon has no sink in the model's main runs, so any that stays shuts the face, and limits the growth by assumption. A lack of deposition by the precursor alone, or a window's upper end, is therefore no sign that it's stable. In the other limit, if its carbon can also become graphite with no barrier, which may be too easy, the precursor alone first goes on depositing at 350 °C in rev-vdW-DF2. Only bare C atoms and chains become graphite, so any other fragments can jam the face, and delay that by over 100 K. At 350 °C in rev-vdW-DF2 the cycles don't settle, but swing, and their mean is given. Such swings need the model's uniform layer, and may not be real.", "rev-vdW-DF2": 50.0, "optB88-vdW": 50.0, "RPBE": 0.0}, {"member": "Rh(CH2CHCH2)(CO)2", "note": "The precursor's carbon has no sink in the model's main runs, so any that stays shuts the face, and limits the growth by assumption. A lack of deposition by the precursor alone, or a window's upper end, is therefore no sign that it's stable. In the other limit, if its carbon can also become graphite with no barrier, which may be too easy, the precursor alone first goes on depositing at 200 °C in rev-vdW-DF2. Only bare C atoms and chains become graphite, so any other fragments can jam the face, and delay that by over 100 K.", "rev-vdW-DF2": 0.0, "r²SCAN+rVV10": 0.0, "optB88-vdW": 0.0, "RPBE": 0.0}, {"member": "Rh(CH2CHCH2)3", "note": "With shared crowding, 0 K. The precursor's own deposition leaves 0 K of rev-vdW-DF2's window if its carbon can also become graphite with no barrier. At 375 °C rev-vdW-DF2 favours solid C after Rh(CH2CHCH2)3, by 1.16 eV an atom. The model keeps such atoms on top, for another dose to remove, so a real film may be less pure, or that solid. As the precursor lands, a ligand already lets go of much of its hold on the metal, so its binding includes that, and its first barriers aren't those of the whole molecule. Whether a search finds such a form is partly chance, and can make similar precursors' binding differ by over 2 eV. The precursor's carbon has no sink in the model's main runs, so any that stays shuts the face, and limits the growth by assumption. A lack of deposition by the precursor alone, or a window's upper end, is therefore no sign that it's stable. In the other limit, if its carbon can also become graphite with no barrier, which may be too easy, the precursor alone first goes on depositing at 175 °C in rev-vdW-DF2. Only bare C atoms and chains become graphite, so any other fragments can jam the face, and delay that by over 100 K.", "rev-vdW-DF2": 75.0, "r²SCAN+rVV10": 75.0, "optB88-vdW": 0.0, "RPBE": 0.0}, {"member": "Rh(CH2CHCHCH2)Cp", "note": "With shared crowding, 0 K. At 400 °C rev-vdW-DF2 favours solid C after Rh(CH2CHCHCH2)Cp, by 1.01 eV an atom. The model keeps such atoms on top, for another dose to remove, so a real film may be less pure, or that solid. As the precursor lands, a ligand already lets go of much of its hold on the metal, so its binding includes that, and its first barriers aren't those of the whole molecule. Whether a search finds such a form is partly chance, and can make similar precursors' binding differ by over 2 eV. The precursor's carbon has no sink in the model's main runs, so any that stays shuts the face, and limits the growth by assumption. A lack of deposition by the precursor alone, or a window's upper end, is therefore no sign that it's stable. In the other limit, if its carbon can also become graphite with no barrier, which may be too easy, the precursor alone first goes on depositing at 450 °C in rev-vdW-DF2. Only bare C atoms and chains become graphite, so any other fragments can jam the face, and delay that by over 100 K.", "r²SCAN+rVV10": 0.0, "RPBE": 0.0}, {"member": "Rh(EtCp)(CO)2", "note": "The precursor's carbon has no sink in the model's main runs, so any that stays shuts the face, and limits the growth by assumption. A lack of deposition by the precursor alone, or a window's upper end, is therefore no sign that it's stable. In the other limit, if its carbon can also become graphite with no barrier, which may be too easy, the precursor alone first goes on depositing at 325 °C in rev-vdW-DF2. Only bare C atoms and chains become graphite, so any other fragments can jam the face, and delay that by over 100 K. Growth counts as self-limited at 125 °C in RPBE, though it's unlimited at a lower temperature. Only thresholds tell the two apart, so it may still rise in step with the dose.", "rev-vdW-DF2": 0.0, "r²SCAN+rVV10": 0.0, "optB88-vdW": 0.0, "RPBE": 0.0}, {"member": "Rh(EtCp)(chd)", "note": "With shared crowding, 0 K. The precursor's own deposition leaves 0 K of rev-vdW-DF2's window if its carbon can also become graphite with no barrier. At 400 °C rev-vdW-DF2 favours solid C after Rh(EtCp)(chd), by 0.83 eV an atom. The model keeps such atoms on top, for another dose to remove, so a real film may be less pure, or that solid. The precursor's carbon has no sink in the model's main runs, so any that stays shuts the face, and limits the growth by assumption. A lack of deposition by the precursor alone, or a window's upper end, is therefore no sign that it's stable. In the other limit, if its carbon can also become graphite with no barrier, which may be too easy, the precursor alone first goes on depositing at 325 °C in rev-vdW-DF2. Only bare C atoms and chains become graphite, so any other fragments can jam the face, and delay that by over 100 K. At 375 °C in rev-vdW-DF2 the cycles don't settle, but swing, and their mean is given. Such swings need the model's uniform layer, and may not be real.", "r²SCAN+rVV10": 0.0, "RPBE": 0.0}, {"member": "Rh(EtCp)(cod)", "note": "With shared crowding, 0 K. The precursor's own deposition leaves 0 K of rev-vdW-DF2's window if its carbon can also become graphite with no barrier. At 400 °C rev-vdW-DF2 favours solid C after Rh(EtCp)(cod), by 0.83 eV an atom. The model keeps such atoms on top, for another dose to remove, so a real film may be less pure, or that solid. The precursor's carbon has no sink in the model's main runs, so any that stays shuts the face, and limits the growth by assumption. A lack of deposition by the precursor alone, or a window's upper end, is therefore no sign that it's stable. In the other limit, if its carbon can also become graphite with no barrier, which may be too easy, the precursor alone first goes on depositing at 325 °C in rev-vdW-DF2. Only bare C atoms and chains become graphite, so any other fragments can jam the face, and delay that by over 100 K. At 375 °C in rev-vdW-DF2; 375 to 400 °C in r²SCAN+rVV10; 350 to 400 °C in optB88-vdW the cycles don't settle, but swing, and their mean is given. Such swings need the model's uniform layer, and may not be real.", "r²SCAN+rVV10": 0.0, "RPBE": 0.0}, {"member": "Rh(Me-amd)(CO)2", "note": "The precursor's carbon has no sink in the model's main runs, so any that stays shuts the face, and limits the growth by assumption. A lack of deposition by the precursor alone, or a window's upper end, is therefore no sign that it's stable. In the other limit, if its carbon can also become graphite with no barrier, which may be too easy, the precursor alone first goes on depositing at 275 °C in rev-vdW-DF2. Only bare C atoms and chains become graphite, so any other fragments can jam the face, and delay that by over 100 K. Growth counts as self-limited at 300 °C in rev-vdW-DF2; 150 to 650 °C in RPBE, though it's unlimited at a lower temperature. Only thresholds tell the two apart, so it may still rise in step with the dose.", "rev-vdW-DF2": 0.0, "r²SCAN+rVV10": 0.0, "optB88-vdW": 0.0, "RPBE": 50.0}, {"member": "Rh(MeCp)(chd)", "note": "With shared crowding, 0 K. The precursor's own deposition leaves 0 K of rev-vdW-DF2's window if its carbon can also become graphite with no barrier. At 400 °C rev-vdW-DF2 favours solid C after Rh(MeCp)(chd), by 0.83 eV an atom. The model keeps such atoms on top, for another dose to remove, so a real film may be less pure, or that solid. The precursor's carbon has no sink in the model's main runs, so any that stays shuts the face, and limits the growth by assumption. A lack of deposition by the precursor alone, or a window's upper end, is therefore no sign that it's stable. In the other limit, if its carbon can also become graphite with no barrier, which may be too easy, the precursor alone first goes on depositing at 375 °C in rev-vdW-DF2. Only bare C atoms and chains become graphite, so any other fragments can jam the face, and delay that by over 100 K.", "rev-vdW-DF2": 50.0, "optB88-vdW": 50.0, "RPBE": 0.0}, {"member": "Rh(acac)(CO)2", "note": "The precursor's carbon has no sink in the model's main runs, so any that stays shuts the face, and limits the growth by assumption. A lack of deposition by the precursor alone, or a window's upper end, is therefore no sign that it's stable. In the other limit, if its carbon can also become graphite with no barrier, which may be too easy, the precursor alone first goes on depositing at 150 °C in rev-vdW-DF2. Only bare C atoms and chains become graphite, so any other fragments can jam the face, and delay that by over 100 K. Near or below the simulated amounts of CHC*, DFT's layers rebuild the face or react, so their saturation is unsure, and a real face may go on reacting.", "rev-vdW-DF2": 0.0, "r²SCAN+rVV10": 0.0, "optB88-vdW": 0.0, "RPBE": 0.0}, {"member": "Rh(acac)(cod)", "note": "With shared crowding, 0 K. The precursor's own deposition leaves 0 K of rev-vdW-DF2's window if its carbon can also become graphite with no barrier. At 400 °C rev-vdW-DF2 favours solid C after Rh(acac)(cod), by 0.77 eV an atom. The model keeps such atoms on top, for another dose to remove, so a real film may be less pure, or that solid. The precursor's carbon has no sink in the model's main runs, so any that stays shuts the face, and limits the growth by assumption. A lack of deposition by the precursor alone, or a window's upper end, is therefore no sign that it's stable. In the other limit, if its carbon can also become graphite with no barrier, which may be too easy, the precursor alone first goes on depositing at 375 °C in rev-vdW-DF2. Only bare C atoms and chains become graphite, so any other fragments can jam the face, and delay that by over 100 K. At 375 °C in r²SCAN+rVV10; 375 to 400 °C in optB88-vdW the cycles don't settle, but swing, and their mean is given. Such swings need the model's uniform layer, and may not be real.", "rev-vdW-DF2": 50.0, "optB88-vdW": 0.0, "RPBE": 0.0}, {"member": "Rh(acac)3", "note": "With shared crowding, 25 K. The precursor's own deposition leaves 0 K of rev-vdW-DF2's window if its carbon can also become graphite with no barrier. At 375 °C rev-vdW-DF2 favours solid C after Rh(acac)3, by 0.82 eV an atom. The model keeps such atoms on top, for another dose to remove, so a real film may be less pure, or that solid. The precursor's carbon has no sink in the model's main runs, so any that stays shuts the face, and limits the growth by assumption. A lack of deposition by the precursor alone, or a window's upper end, is therefore no sign that it's stable. In the other limit, if its carbon can also become graphite with no barrier, which may be too easy, the precursor alone first goes on depositing at 225 °C in rev-vdW-DF2. Only bare C atoms and chains become graphite, so any other fragments can jam the face, and delay that by over 100 K.", "rev-vdW-DF2": 100.0, "r²SCAN+rVV10": 75.0, "optB88-vdW": 100.0, "RPBE": 0.0}, {"member": "Rh(cod)Cp", "note": "With shared crowding, 0 K. The precursor's own deposition leaves 0 K of rev-vdW-DF2's window if its carbon can also become graphite with no barrier. At 400 °C rev-vdW-DF2 favours solid C after Rh(cod)Cp, by 0.82 eV an atom. The model keeps such atoms on top, for another dose to remove, so a real film may be less pure, or that solid. The precursor's carbon has no sink in the model's main runs, so any that stays shuts the face, and limits the growth by assumption. A lack of deposition by the precursor alone, or a window's upper end, is therefore no sign that it's stable. In the other limit, if its carbon can also become graphite with no barrier, which may be too easy, the precursor alone first goes on depositing at 375 °C in rev-vdW-DF2. Only bare C atoms and chains become graphite, so any other fragments can jam the face, and delay that by over 100 K. At 325 °C in rev-vdW-DF2; 375 °C in r²SCAN+rVV10; 350 to 375 °C in optB88-vdW the cycles don't settle, but swing, and their mean is given. Such swings need the model's uniform layer, and may not be real.", "rev-vdW-DF2": 50.0, "RPBE": 0.0}, {"member": "Rh(hfac)(CO)2", "note": "With shared crowding, 25 K. At 375 °C rev-vdW-DF2 favours solid RhF3 after Rh(hfac)(CO)2, by 0.03 eV an atom. The model keeps such atoms on top, for another dose to remove, so a real film may be less pure, or that solid. The precursor's carbon has no sink in the model's main runs, so any that stays shuts the face, and limits the growth by assumption. A lack of deposition by the precursor alone, or a window's upper end, is therefore no sign that it's stable. In the other limit, if its carbon can also become graphite with no barrier, which may be too easy, the precursor alone still stops up to 650 °C in rev-vdW-DF2. Other residues, or fragments that don't reach bare C, can still shut the face, so that is no sign of stability either.", "rev-vdW-DF2": 100.0, "r²SCAN+rVV10": 50.0, "optB88-vdW": 100.0, "RPBE": 0.0}, {"member": "RhCl3", "note": "Its outcome depends on steps whose tops weren't found. In rev-vdW-DF2, if it is as volatile as RhI3, RhCl3's dose is over 10,000 times its vapour pressure at 50 to 575 °C, so it would probably just condense there. The model doesn't let it, so any growth there may be false.", "rev-vdW-DF2": 0.0, "r²SCAN+rVV10": 0.0, "optB88-vdW": 0.0, "RPBE": 0.0}, {"member": "RhCp(CO)2", "note": "The precursor's carbon has no sink in the model's main runs, so any that stays shuts the face, and limits the growth by assumption. A lack of deposition by the precursor alone, or a window's upper end, is therefore no sign that it's stable. In the other limit, if its carbon can also become graphite with no barrier, which may be too easy, the precursor alone first goes on depositing at 400 °C in rev-vdW-DF2. Only bare C atoms and chains become graphite, so any other fragments can jam the face, and delay that by over 100 K. At 400 to 425 °C in rev-vdW-DF2; 450 °C in r²SCAN+rVV10; 400 to 425 °C in optB88-vdW the cycles don't settle, but swing, and their mean is given. Such swings need the model's uniform layer, and may not be real.", "rev-vdW-DF2": 0.0, "r²SCAN+rVV10": 0.0, "optB88-vdW": 0.0, "RPBE": 0.0}, {"member": "RhF6", "note": "With shared crowding, 0 K. At 325 °C rev-vdW-DF2 favours solid RhF3 after RhF6, by 0.73 eV an atom. The model keeps such atoms on top, for another dose to remove, so a real film may be less pure, or that solid. RhF4 or RhF5 leaves as fast as its vapour pressure in the model allows at 75 to 125 °C in rev-vdW-DF2; 150 to 200 °C in r²SCAN+rVV10; 125 to 175 °C in optB88-vdW. That rate is an upper bound, and the pressure can be several powers of ten off, so any etching, onset or end of growth there is unsure. Up to 400 °C the film is etched as RhF4 in only some functionals (225 to 375 °C in RPBE), so that may be their error. Up to 400 °C the film is etched as RhF5 in only some functionals (400 °C in RPBE), so that may be their error. Near or below the simulated amounts of F*, DFT's layers rebuild the face or react, so their saturation is unsure, and a real face may go on reacting.", "rev-vdW-DF2": 175.0, "r²SCAN+rVV10": 125.0, "optB88-vdW": 150.0, "RPBE": 0.0}, {"member": "RhH(CO)4", "note": "The precursor's carbon has no sink in the model's main runs, so any that stays shuts the face, and limits the growth by assumption. A lack of deposition by the precursor alone, or a window's upper end, is therefore no sign that it's stable. In the other limit, if its carbon can also become graphite with no barrier, which may be too easy, the precursor alone first goes on depositing at 75 °C in rev-vdW-DF2. Only bare C atoms and chains become graphite, so any other fragments can jam the face, and delay that by over 100 K.", "rev-vdW-DF2": 0.0, "r²SCAN+rVV10": 0.0, "RPBE": 0.0}, {"member": "RhH(PF3)4", "note": "With shared crowding, 25 K. Growth counts as self-limited at 175 to 200 °C in rev-vdW-DF2; 225 °C in r²SCAN+rVV10; 200 to 250 °C in optB88-vdW, though it's unlimited at a lower temperature. Only thresholds tell the two apart, so it may still rise in step with the dose.", "rev-vdW-DF2": 0.0, "r²SCAN+rVV10": 0.0, "optB88-vdW": 0.0, "RPBE": 0.0}, {"member": "[RhCl(CO)2]2", "note": "Its outcome depends on steps whose tops weren't found. The precursor's carbon has no sink in the model's main runs, so any that stays shuts the face, and limits the growth by assumption. A lack of deposition by the precursor alone, or a window's upper end, is therefore no sign that it's stable. In the other limit, if its carbon can also become graphite with no barrier, which may be too easy, the precursor alone first goes on depositing at 250 °C in rev-vdW-DF2. Only bare C atoms and chains become graphite, so any other fragments can jam the face, and delay that by over 100 K. RhCl3 (which is assumed to be as volatile as RhI3) leaves as fast as its vapour pressure in the model allows at 475 to 650 °C in rev-vdW-DF2; 550 to 650 °C in r²SCAN+rVV10; 525 to 650 °C in optB88-vdW. That rate is an upper bound, and the pressure can be several powers of ten off, so any etching, onset or end of growth there is unsure. At 250 °C in rev-vdW-DF2; 275 °C in r²SCAN+rVV10; 250 °C in optB88-vdW the face grows under a layer of RhCl3*, whose volatility is assumed and whose size is rough, so that growth may be false.", "rev-vdW-DF2": 0.0, "r²SCAN+rVV10": 50.0, "optB88-vdW": 0.0, "RPBE": 0.0}, {"member": "[RhCl(PF3)2]2", "note": "With shared crowding, 0 K. Its outcome depends on steps whose tops weren't found. RhCl3 (which is assumed to be as volatile as RhI3) leaves as fast as its vapour pressure in the model allows at 550 to 625 °C in r²SCAN+rVV10; 525 °C in optB88-vdW. That rate is an upper bound, and the pressure can be several powers of ten off, so any etching, onset or end of growth there is unsure.", "rev-vdW-DF2": 75.0, "r²SCAN+rVV10": 75.0, "optB88-vdW": 125.0, "RPBE": 0.0}]}]}